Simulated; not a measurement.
{"series": "Thermal ALD on Ir(211) with O2 and then H2", "what_changes": "the metal's precursor", "about": "These values are gathered from the members' own records, and the series may have further members that aren't given here. A pair of members is compared in the methods that have both. The methods disagree on it if two put it in opposite orders, each by more than any stated margin, and it's otherwise too close to tell if one is within that margin. Signs are counted likewise. A percentage is null where the mean size is within the margin. Agreement between methods doesn't show that they're right.", "quantities": [{"quantity": "the lowest temperature at which the film grows, limited or not, in K", "methods_and_checks": ["Our own mean-field simulations of thermal ALD on one face of the film, every 25 °C from 50 to 650 °C, with rate constants from plane-wave DFT: rev-vdW-DF2's structures and vibrations, and each functional's single points. Doses are 10 Pa of the precursor for 2 s and 100 Pa of each co-reactant for 10 s. optB88-vdW is close kin to rev-vdW-DF2, and RPBE has no dispersion, which can give a molecule a false barrier to landing. The model has only the film's own surface and buries free carbon only where a quantity says so, so it can miss the decomposition that ends a real window. It assumes that by-products never return, so that an uphill cycle can run, that a dose of Si or B limits itself, and that just one layer of a compound film can react in a cycle, and mixes freely. It also assumes that H and a co-reactant's own species don't crowd the precursor's, though in DFT's layers they do. Many windows rest on that, so a note gives rev-vdW-DF2's value with shared crowding where it differs. Each cycle has its own list of steps, whose choice can change a carbon-bearing precursor's growth hundreds of times, and decide whether there is any. A full layer can jam, since a step's products need their whole size in it, which can give a false lack of growth. Growth can be very sensitive to those sizes: making one residue 7% smaller cut one cycle's a hundredfold, and giving fragments that differ only in H their own sizes, in place of one, moved some onsets by over 200 K, in several functionals alike. Growth counts as the film's where it's near its composition, the precursor doesn't go on depositing with its residues, and no one foreign solid stays favoured, with over one atom a nm² of its foreign elements on the face, through all the doses (in unlimited growth, the precursor's) of the last cycle, or of most of the last ones where they swing. One usually is after some dose, so a real film may be impure. Growth doesn't count as self-limited where a longer dose of the precursor, or of a co-reactant with Al or Zn, was found to raise the deposit steeply, to several layers. All four functionals put every checked deposition from a halide, a carbonyl or RuO4 too far uphill, by about half of its enthalpy's mean size, so a lack of growth, or etching, may be false even where they agree. This model missed our pass mark against published processes (70% of each outcome right, and temperatures within 50 K, better than guessing their median and 75% in order). So did an earlier version, whose cases guided its changes. It ran at its own doses, on flat faces, and is fitted to no case, but wasn't built blind to any. Growth counted, self-limited or not, at any temperature that the paper tried, unless one foreign solid stayed favoured. The figures are rev-vdW-DF2's. Its new cases are too few for a pass. Of 6 processes that grew the metal, it grew it in 3, but all of those are just old cases with one more dose. In 6 that grew an oxide or a nitride, it grew no metal, but nothing else either. For 7 precursors, its temperatures of decomposition were a mean 219 K from the published ones (42% of the absolute temperature; +162 K with its sign), or 120 K (23%; +40 K) if their carbon can become graphite, against 85 K for guessing their median. Many of the published ones are only upper bounds, and one is disputed. On the old cases, which are no test of the changes, it grew the metal in 19 of the 24 that did (RPBE in 4, and rev-vdW-DF2 in 2 if every adsorbate crowds every other), and wrongly in 3 of the 11 that didn't. It was off by 78 K (16%; +58 K) in 18 lowest reported temperatures of growth, against 47 K for guessing, and by 267 K (50%; +255 K) in 8 of decomposition, or 126 K (24%; +37 K) with graphite, against 86 K. Temperatures outside 50 to 650 °C count as those ends, and without graphite 9 of the 15 precursors didn't decompose below 650 °C. Most of the processes that grew the metal burn the ligands of Ru, Rh or Ir, and none confirms the model's growth from a chloride, or of a silicide or an aluminide. The model also missed our pass mark on published processes for Co, Cu, Ni, Pt, W and four nitrides, with no silicide or aluminide among them. They were listed beforehand, but the model was then changed after runs on closely related cycles, and a few weren't calculated. In rev-vdW-DF2 it grew the metal in 13 of 15 that did (7 if every adsorbate crowds every other, and 4 in RPBE), though two of those were only a Cu precursor's own decomposition. The count stayed at 13 until more of nitrogen's steps were added, which made it 14, but that came after these results had been seen, so the gain is no test. It grew the metal in just 2 of 12 more that had been set aside as poorer tests. It grew a conducting nitride in 2 of 10 that did, and only from 450 °C. Of 28 that gave an oxide, another nitride or nothing, it wrongly grew the conductor in 11 (4 with that crowding), and nothing in 14. With O₂ or O₃ as the only co-reactant, all 12 processes of Co, Cu, Ni and W really gave oxides, but it gave the metal in 7. It was off by a mean 122 K (23% of the absolute temperature; +89 K with its sign) in 11 lowest reported temperatures of growth, most of all on the nitrides, against 79 K for guessing their median. In 11 temperatures of decomposition, many only bounds and none on Cu or Ni, it was off by 264 K (51%; +264 K), or 135 K (26%; +84 K) with graphite, against 66 K. Those figures count as 650 °C the 2 that didn't grow below that, and the 7 that didn't decompose (1 with graphite)."], "members": [{"member": "Ir(C2H4)2(acac)", "note": "None up to 923 K in RPBE. At 250 °C rev-vdW-DF2 favours solid C after Ir(C2H4)2(acac), by 1.15 eV an atom; and IrO2 after O2, by 0.47 eV an atom. The model keeps such atoms on top, for another dose to remove, so a real film may be less pure, or that solid. In the model all sites are alike, and each fragment and top has the best place that was found, so on this face every site can act as the step's edge, and the terraces have no paths of their own. The precursor's carbon has no sink in the model's main runs, so any that stays shuts the face, and limits the growth by assumption. A lack of deposition by the precursor alone, or a window's upper end, is therefore no sign that it's stable. In the other limit, if its carbon can also become graphite with no barrier, which may be too easy, the precursor alone first goes on depositing at 200 °C in rev-vdW-DF2. Only bare C atoms and chains become graphite, so any other fragments can jam the face, and delay that by over 100 K. IrO2 or IrO3 leaves as fast as its vapour pressure in the model allows at 325 to 650 °C in rev-vdW-DF2; 500 to 650 °C in r²SCAN+rVV10; 325 to 650 °C in optB88-vdW. That rate is an upper bound, and the pressure can be several powers of ten off, so any etching, onset or end of growth there is unsure. Up to 400 °C the film is etched as IrO3 in only some functionals (400 °C in rev-vdW-DF2; 400 °C in optB88-vdW; 100 to 400 °C in RPBE), so that may be their error. At 100 °C that gas's vapour pressure is about 1e-16 Pa in rev-vdW-DF2, 1e-25 Pa in r²SCAN+rVV10, 1e-17 Pa in optB88-vdW and 1e3 Pa in RPBE.", "rev-vdW-DF2": 423.0, "r²SCAN+rVV10": 423.0, "optB88-vdW": 423.0}, {"member": "Ir(C2H4)2Cp", "note": "Perhaps lower in rev-vdW-DF2 and RPBE. The cycles already deposit from 323 K in r²SCAN+rVV10 (solid C) and 323 K in optB88-vdW (solid IrO2), and only the favouring of that solid keeps this from counting. How much of it would form wasn't calculated. At 275 °C rev-vdW-DF2 favours solid C after Ir(C2H4)2Cp, by 1.11 eV an atom; and IrO2 after O2, by 0.44 eV an atom. The model keeps such atoms on top, for another dose to remove, so a real film may be less pure, or that solid. In the model all sites are alike, and each fragment and top has the best place that was found, so on this face every site can act as the step's edge, and the terraces have no paths of their own. As the precursor lands, a ligand already lets go of much of its hold on the metal, so its binding includes that, and its first barriers aren't those of the whole molecule. Whether a search finds such a form is partly chance, and can make similar precursors' binding differ by over 2 eV. The precursor's carbon has no sink in the model's main runs, so any that stays shuts the face, and limits the growth by assumption. A lack of deposition by the precursor alone, or a window's upper end, is therefore no sign that it's stable. In the other limit, if its carbon can also become graphite with no barrier, which may be too easy, the precursor alone first goes on depositing at 400 °C in rev-vdW-DF2. Only bare C atoms and chains become graphite, so any other fragments can jam the face, and delay that by over 100 K. IrO2 or IrO3 leaves as fast as its vapour pressure in the model allows at 325 to 650 °C in rev-vdW-DF2; 500 to 650 °C in r²SCAN+rVV10; 325 to 650 °C in optB88-vdW. That rate is an upper bound, and the pressure can be several powers of ten off, so any etching, onset or end of growth there is unsure. Up to 400 °C the film is etched as IrO3 in only some functionals (400 °C in rev-vdW-DF2; 175 to 400 °C in RPBE), so that may be their error. At 175 °C that gas's vapour pressure is about 1e-12 Pa in rev-vdW-DF2, 1e-19 Pa in r²SCAN+rVV10, 1e-13 Pa in optB88-vdW and 1e4 Pa in RPBE.", "rev-vdW-DF2": 323.0, "r²SCAN+rVV10": 348.0, "optB88-vdW": 423.0, "RPBE": 323.0}, {"member": "Ir(CH2CHCH2)(CO)3", "note": "None up to 923 K in rev-vdW-DF2, r²SCAN+rVV10 and optB88-vdW. Perhaps lower in RPBE. With shared crowding, 348 K. The cycles already deposit from 323 K in rev-vdW-DF2 (solid C), 323 K in r²SCAN+rVV10 (solid C) and 323 K in optB88-vdW (solid C), and only the favouring of that solid keeps this from counting. How much of it would form wasn't calculated. In the model all sites are alike, and each fragment and top has the best place that was found, so on this face every site can act as the step's edge, and the terraces have no paths of their own. As the precursor lands, a ligand already lets go of much of its hold on the metal, so its binding includes that, and its first barriers aren't those of the whole molecule. Whether a search finds such a form is partly chance, and can make similar precursors' binding differ by over 2 eV. The precursor's carbon has no sink in the model's main runs, so any that stays shuts the face, and limits the growth by assumption. A lack of deposition by the precursor alone, or a window's upper end, is therefore no sign that it's stable. In the other limit, if its carbon can also become graphite with no barrier, which may be too easy, the precursor alone first goes on depositing at 50 °C in rev-vdW-DF2. Only bare C atoms and chains become graphite, so any other fragments can jam the face, and delay that by over 100 K. IrO2 or IrO3 leaves as fast as its vapour pressure in the model allows at 325 to 650 °C in rev-vdW-DF2; 500 to 650 °C in r²SCAN+rVV10; 325 to 650 °C in optB88-vdW. That rate is an upper bound, and the pressure can be several powers of ten off, so any etching, onset or end of growth there is unsure. Up to 400 °C the film is etched as IrO3 in only some functionals (200 to 400 °C in RPBE), so that may be their error. At 200 °C that gas's vapour pressure is about 1e-11 Pa in rev-vdW-DF2, 1e-17 Pa in r²SCAN+rVV10, 1e-11 Pa in optB88-vdW and 1e5 Pa in RPBE.", "RPBE": 323.0}, {"member": "Ir(CH2CHCH2)3", "note": "Perhaps lower in r²SCAN+rVV10 and RPBE. With shared crowding, none. The cycles already deposit from 323 K in rev-vdW-DF2 (solid C) and 323 K in optB88-vdW (solid C), and only the favouring of that solid keeps this from counting. How much of it would form wasn't calculated. At 300 °C rev-vdW-DF2 favours solid C after Ir(CH2CHCH2)3, by 1.25 eV an atom; and IrO2 after O2, by 0.42 eV an atom. The model keeps such atoms on top, for another dose to remove, so a real film may be less pure, or that solid. In the model all sites are alike, and each fragment and top has the best place that was found, so on this face every site can act as the step's edge, and the terraces have no paths of their own. As the precursor lands, a ligand already lets go of much of its hold on the metal, so its binding includes that, and its first barriers aren't those of the whole molecule. Whether a search finds such a form is partly chance, and can make similar precursors' binding differ by over 2 eV. The precursor's carbon has no sink in the model's main runs, so any that stays shuts the face, and limits the growth by assumption. A lack of deposition by the precursor alone, or a window's upper end, is therefore no sign that it's stable. In the other limit, if its carbon can also become graphite with no barrier, which may be too easy, the precursor alone first goes on depositing at 50 °C in rev-vdW-DF2. Only bare C atoms and chains become graphite, so any other fragments can jam the face, and delay that by over 100 K. IrO2 or IrO3 leaves as fast as its vapour pressure in the model allows at 325 to 650 °C in rev-vdW-DF2; 500 to 650 °C in r²SCAN+rVV10; 325 to 650 °C in optB88-vdW. That rate is an upper bound, and the pressure can be several powers of ten off, so any etching, onset or end of growth there is unsure. Growth counts as self-limited at 300 °C in rev-vdW-DF2; 350 °C in r²SCAN+rVV10; 300 °C in optB88-vdW, though it's unlimited at a lower temperature. Only thresholds tell the two apart, so it may still rise in step with the dose. Up to 400 °C the film is etched as IrO3 in only some functionals (150 to 400 °C in RPBE), so that may be their error. At 150 °C that gas's vapour pressure is about 1e-13 Pa in rev-vdW-DF2, 1e-20 Pa in r²SCAN+rVV10, 1e-14 Pa in optB88-vdW and 1e4 Pa in RPBE.", "rev-vdW-DF2": 573.0, "r²SCAN+rVV10": 323.0, "optB88-vdW": 348.0, "RPBE": 323.0}, {"member": "Ir(CH2CHCHCH2)Cp", "note": "Perhaps lower in RPBE. With shared crowding, 373 K. At 300 °C rev-vdW-DF2 favours solid C after Ir(CH2CHCHCH2)Cp, by 0.91 eV an atom; and IrO2 after O2, by 0.42 eV an atom. The model keeps such atoms on top, for another dose to remove, so a real film may be less pure, or that solid. In the model all sites are alike, and each fragment and top has the best place that was found, so on this face every site can act as the step's edge, and the terraces have no paths of their own. As the precursor lands, a ligand already lets go of much of its hold on the metal, so its binding includes that, and its first barriers aren't those of the whole molecule. Whether a search finds such a form is partly chance, and can make similar precursors' binding differ by over 2 eV. The precursor's carbon has no sink in the model's main runs, so any that stays shuts the face, and limits the growth by assumption. A lack of deposition by the precursor alone, or a window's upper end, is therefore no sign that it's stable. In the other limit, if its carbon can also become graphite with no barrier, which may be too easy, the precursor alone first goes on depositing at 375 °C in rev-vdW-DF2. Only bare C atoms and chains become graphite, so any other fragments can jam the face, and delay that by over 100 K. IrO2 or IrO3 leaves as fast as its vapour pressure in the model allows at 325 to 650 °C in rev-vdW-DF2; 500 to 650 °C in r²SCAN+rVV10; 325 to 650 °C in optB88-vdW. That rate is an upper bound, and the pressure can be several powers of ten off, so any etching, onset or end of growth there is unsure. Up to 400 °C the film is etched as IrO3 in only some functionals (400 °C in rev-vdW-DF2; 150 to 175 and 225 to 400 °C in RPBE), so that may be their error. At 150 °C that gas's vapour pressure is about 1e-13 Pa in rev-vdW-DF2, 1e-20 Pa in r²SCAN+rVV10, 1e-14 Pa in optB88-vdW and 1e4 Pa in RPBE.", "r²SCAN+rVV10": 548.0, "optB88-vdW": 448.0, "RPBE": 323.0}, {"member": "Ir(EtCp)(chd)", "note": "Perhaps lower in r²SCAN+rVV10. The cycles already deposit from 323 K in rev-vdW-DF2 (solid C) and 323 K in optB88-vdW (solid C), and only the favouring of that solid keeps this from counting. How much of it would form wasn't calculated. At 275 °C rev-vdW-DF2 favours solid C after Ir(EtCp)(chd), by 0.83 eV an atom; and IrO2 after O2, by 0.44 eV an atom. The model keeps such atoms on top, for another dose to remove, so a real film may be less pure, or that solid. At 575 °C in r²SCAN+rVV10; 150 °C in optB88-vdW the deposit rises in step with the precursor's dose, though the precursor alone deposits almost nothing. That run has only the shared steps, and may crowd the precursor's own O, N or Si differently, so either result may be false. In the model all sites are alike, and each fragment and top has the best place that was found, so on this face every site can act as the step's edge, and the terraces have no paths of their own. As the precursor lands, a ligand already lets go of much of its hold on the metal, so its binding includes that, and its first barriers aren't those of the whole molecule. Whether a search finds such a form is partly chance, and can make similar precursors' binding differ by over 2 eV. The precursor's carbon has no sink in the model's main runs, so any that stays shuts the face, and limits the growth by assumption. A lack of deposition by the precursor alone, or a window's upper end, is therefore no sign that it's stable. In the other limit, if its carbon can also become graphite with no barrier, which may be too easy, the precursor alone first goes on depositing at 50 °C in rev-vdW-DF2. Only bare C atoms and chains become graphite, so any other fragments can jam the face, and delay that by over 100 K. IrO2 or IrO3 leaves as fast as its vapour pressure in the model allows at 325 to 650 °C in rev-vdW-DF2; 500 to 650 °C in r²SCAN+rVV10; 325 to 650 °C in optB88-vdW. That rate is an upper bound, and the pressure can be several powers of ten off, so any etching, onset or end of growth there is unsure. Growth counts as self-limited at 75 and 175 to 375 °C in rev-vdW-DF2; 175 to 400 °C in optB88-vdW, though it's unlimited at a lower temperature. Only thresholds tell the two apart, so it may still rise in step with the dose. Up to 400 °C the film is etched as IrO3 in only some functionals (400 °C in rev-vdW-DF2; 225 to 400 °C in RPBE), so that may be their error. At 225 °C that gas's vapour pressure is about 1e-9 Pa in rev-vdW-DF2, 1e-16 Pa in r²SCAN+rVV10, 1e-10 Pa in optB88-vdW and 1e5 Pa in RPBE.", "rev-vdW-DF2": 448.0, "r²SCAN+rVV10": 323.0, "optB88-vdW": 423.0, "RPBE": 348.0}, {"member": "Ir(EtCp)(cod)", "note": "None up to 923 K in RPBE. With shared crowding, none. At 350 °C rev-vdW-DF2 favours solid C after Ir(EtCp)(cod), by 0.72 eV an atom; and IrO2 after O2, by 0.38 eV an atom. The model keeps such atoms on top, for another dose to remove, so a real film may be less pure, or that solid. In the model all sites are alike, and each fragment and top has the best place that was found, so on this face every site can act as the step's edge, and the terraces have no paths of their own. As the precursor lands, a ligand already lets go of much of its hold on the metal, so its binding includes that, and its first barriers aren't those of the whole molecule. Whether a search finds such a form is partly chance, and can make similar precursors' binding differ by over 2 eV. The precursor's carbon has no sink in the model's main runs, so any that stays shuts the face, and limits the growth by assumption. A lack of deposition by the precursor alone, or a window's upper end, is therefore no sign that it's stable. In the other limit, if its carbon can also become graphite with no barrier, which may be too easy, the precursor alone first goes on depositing at 375 °C in rev-vdW-DF2. Only bare C atoms and chains become graphite, so any other fragments can jam the face, and delay that by over 100 K. IrO2 or IrO3 leaves as fast as its vapour pressure in the model allows at 325 to 650 °C in rev-vdW-DF2; 500 to 650 °C in r²SCAN+rVV10; 325 to 650 °C in optB88-vdW. That rate is an upper bound, and the pressure can be several powers of ten off, so any etching, onset or end of growth there is unsure. At 325 °C in r²SCAN+rVV10; 350 °C in optB88-vdW the cycles don't settle, but swing, and their mean is given. Such swings need the model's uniform layer, and may not be real. Up to 400 °C the film is etched as IrO3 in only some functionals (375 to 400 °C in rev-vdW-DF2; 400 °C in optB88-vdW; 100 to 400 °C in RPBE), so that may be their error. At 100 °C that gas's vapour pressure is about 1e-16 Pa in rev-vdW-DF2, 1e-25 Pa in r²SCAN+rVV10, 1e-17 Pa in optB88-vdW and 1e3 Pa in RPBE.", "rev-vdW-DF2": 598.0}, {"member": "Ir(MeCp)(chd)", "note": "None up to 923 K in optB88-vdW and RPBE. With shared crowding, none. The cycles already deposit from 348 K in rev-vdW-DF2 (solid C), 348 K in r²SCAN+rVV10 (solid C) and 323 K in optB88-vdW (solid IrO2), and only the favouring of that solid keeps this from counting. How much of it would form wasn't calculated. At 375 °C rev-vdW-DF2 favours solid C after Ir(MeCp)(chd), by 0.79 eV an atom; and C after O2, by 1.90 eV an atom. The model keeps such atoms on top, for another dose to remove, so a real film may be less pure, or that solid. At 575 °C in r²SCAN+rVV10; 50 °C in optB88-vdW the deposit rises in step with the precursor's dose, though the precursor alone deposits almost nothing. That run has only the shared steps, and may crowd the precursor's own O, N or Si differently, so either result may be false. In the model all sites are alike, and each fragment and top has the best place that was found, so on this face every site can act as the step's edge, and the terraces have no paths of their own. As the precursor lands, a ligand already lets go of much of its hold on the metal, so its binding includes that, and its first barriers aren't those of the whole molecule. Whether a search finds such a form is partly chance, and can make similar precursors' binding differ by over 2 eV. The precursor's carbon has no sink in the model's main runs, so any that stays shuts the face, and limits the growth by assumption. A lack of deposition by the precursor alone, or a window's upper end, is therefore no sign that it's stable. In the other limit, if its carbon can also become graphite with no barrier, which may be too easy, the precursor alone first goes on depositing at 75 °C in rev-vdW-DF2. Only bare C atoms and chains become graphite, so any other fragments can jam the face, and delay that by over 100 K. IrO2 or IrO3 leaves as fast as its vapour pressure in the model allows at 325 to 650 °C in rev-vdW-DF2; 500 to 650 °C in r²SCAN+rVV10; 325 to 650 °C in optB88-vdW. That rate is an upper bound, and the pressure can be several powers of ten off, so any etching, onset or end of growth there is unsure. Growth counts as self-limited at 200 to 375 °C in rev-vdW-DF2, though it's unlimited at a lower temperature. Only thresholds tell the two apart, so it may still rise in step with the dose. Growth counts as self-limited at 525 to 550 °C in r²SCAN+rVV10, but may not be saturated, since at up to 100 K less the deposit rises steeply with a longer dose. Up to 400 °C the film is etched as IrO3 in only some functionals (100 to 400 °C in RPBE), so that may be their error. At 100 °C that gas's vapour pressure is about 1e-16 Pa in rev-vdW-DF2, 1e-25 Pa in r²SCAN+rVV10, 1e-17 Pa in optB88-vdW and 1e3 Pa in RPBE."}, {"member": "Ir(MeCp)(cod)", "note": "None up to 923 K in RPBE. With shared crowding, none. At 250 °C rev-vdW-DF2 favours solid C after Ir(MeCp)(cod), by 0.86 eV an atom; and IrO2 after O2, by 0.47 eV an atom. The model keeps such atoms on top, for another dose to remove, so a real film may be less pure, or that solid. In the model all sites are alike, and each fragment and top has the best place that was found, so on this face every site can act as the step's edge, and the terraces have no paths of their own. As the precursor lands, a ligand already lets go of much of its hold on the metal, so its binding includes that, and its first barriers aren't those of the whole molecule. Whether a search finds such a form is partly chance, and can make similar precursors' binding differ by over 2 eV. The precursor's carbon has no sink in the model's main runs, so any that stays shuts the face, and limits the growth by assumption. A lack of deposition by the precursor alone, or a window's upper end, is therefore no sign that it's stable. In the other limit, if its carbon can also become graphite with no barrier, which may be too easy, the precursor alone first goes on depositing at 375 °C in rev-vdW-DF2. Only bare C atoms and chains become graphite, so any other fragments can jam the face, and delay that by over 100 K. IrO2 or IrO3 leaves as fast as its vapour pressure in the model allows at 325 to 650 °C in rev-vdW-DF2; 500 to 650 °C in r²SCAN+rVV10; 325 to 650 °C in optB88-vdW. That rate is an upper bound, and the pressure can be several powers of ten off, so any etching, onset or end of growth there is unsure. Up to 400 °C the film is etched as IrO3 in only some functionals (375 to 400 °C in rev-vdW-DF2; 400 °C in optB88-vdW; 100 to 400 °C in RPBE), so that may be their error. At 100 °C that gas's vapour pressure is about 1e-16 Pa in rev-vdW-DF2, 1e-25 Pa in r²SCAN+rVV10, 1e-17 Pa in optB88-vdW and 1e3 Pa in RPBE.", "rev-vdW-DF2": 423.0, "r²SCAN+rVV10": 473.0, "optB88-vdW": 423.0}, {"member": "Ir(acac)(CO)2", "note": "At 275 °C rev-vdW-DF2 favours solid C after Ir(acac)(CO)2, by 1.14 eV an atom; and IrO2 after O2, by 0.44 eV an atom. The model keeps such atoms on top, for another dose to remove, so a real film may be less pure, or that solid. In the model all sites are alike, and each fragment and top has the best place that was found, so on this face every site can act as the step's edge, and the terraces have no paths of their own. As the precursor lands, a ligand already lets go of much of its hold on the metal, so its binding includes that, and its first barriers aren't those of the whole molecule. Whether a search finds such a form is partly chance, and can make similar precursors' binding differ by over 2 eV. The precursor's carbon has no sink in the model's main runs, so any that stays shuts the face, and limits the growth by assumption. A lack of deposition by the precursor alone, or a window's upper end, is therefore no sign that it's stable. In the other limit, if its carbon can also become graphite with no barrier, which may be too easy, the precursor alone first goes on depositing at 200 °C in rev-vdW-DF2. Only bare C atoms and chains become graphite, so any other fragments can jam the face, and delay that by over 100 K. IrO2 or IrO3 leaves as fast as its vapour pressure in the model allows at 325 to 650 °C in rev-vdW-DF2; 500 to 650 °C in r²SCAN+rVV10; 325 to 650 °C in optB88-vdW. That rate is an upper bound, and the pressure can be several powers of ten off, so any etching, onset or end of growth there is unsure. At 100 °C that gas's vapour pressure is about 1e-16 Pa in rev-vdW-DF2, 1e-25 Pa in r²SCAN+rVV10, 1e-17 Pa in optB88-vdW and 1e3 Pa in RPBE.", "rev-vdW-DF2": 423.0, "r²SCAN+rVV10": 398.0, "optB88-vdW": 448.0, "RPBE": 423.0}, {"member": "Ir(acac)3", "note": "None up to 923 K in RPBE. With shared crowding, 473 K. At 250 °C rev-vdW-DF2 favours solid C after Ir(acac)3, by 0.72 eV an atom; and IrO2 after O2, by 0.47 eV an atom. The model keeps such atoms on top, for another dose to remove, so a real film may be less pure, or that solid. In the model all sites are alike, and each fragment and top has the best place that was found, so on this face every site can act as the step's edge, and the terraces have no paths of their own. The precursor's carbon has no sink in the model's main runs, so any that stays shuts the face, and limits the growth by assumption. A lack of deposition by the precursor alone, or a window's upper end, is therefore no sign that it's stable. In the other limit, if its carbon can also become graphite with no barrier, which may be too easy, the precursor alone first goes on depositing at 250 °C in rev-vdW-DF2. Only bare C atoms and chains become graphite, so any other fragments can jam the face, and delay that by over 100 K. IrO2 or IrO3 leaves as fast as its vapour pressure in the model allows at 325 to 650 °C in rev-vdW-DF2; 500 to 650 °C in r²SCAN+rVV10; 325 to 650 °C in optB88-vdW. That rate is an upper bound, and the pressure can be several powers of ten off, so any etching, onset or end of growth there is unsure. Up to 400 °C the film is etched as IrO3 in only some functionals (375 to 400 °C in rev-vdW-DF2; 400 °C in optB88-vdW; 100 to 400 °C in RPBE), so that may be their error. At 100 °C that gas's vapour pressure is about 1e-16 Pa in rev-vdW-DF2, 1e-25 Pa in r²SCAN+rVV10, 1e-17 Pa in optB88-vdW and 1e3 Pa in RPBE.", "rev-vdW-DF2": 398.0, "r²SCAN+rVV10": 398.0, "optB88-vdW": 448.0}, {"member": "Ir(cod)Cp", "note": "None up to 923 K in RPBE. With shared crowding, none. At 250 °C rev-vdW-DF2 favours solid C after Ir(cod)Cp, by 1.42 eV an atom; and IrO2 after O2, by 0.47 eV an atom. The model keeps such atoms on top, for another dose to remove, so a real film may be less pure, or that solid. In the model all sites are alike, and each fragment and top has the best place that was found, so on this face every site can act as the step's edge, and the terraces have no paths of their own. As the precursor lands, a ligand already lets go of much of its hold on the metal, so its binding includes that, and its first barriers aren't those of the whole molecule. Whether a search finds such a form is partly chance, and can make similar precursors' binding differ by over 2 eV. The precursor's carbon has no sink in the model's main runs, so any that stays shuts the face, and limits the growth by assumption. A lack of deposition by the precursor alone, or a window's upper end, is therefore no sign that it's stable. In the other limit, if its carbon can also become graphite with no barrier, which may be too easy, the precursor alone first goes on depositing at 400 °C in rev-vdW-DF2. Only bare C atoms and chains become graphite, so any other fragments can jam the face, and delay that by over 100 K. IrO2 or IrO3 leaves as fast as its vapour pressure in the model allows at 325 to 650 °C in rev-vdW-DF2; 500 to 650 °C in r²SCAN+rVV10; 325 to 650 °C in optB88-vdW. That rate is an upper bound, and the pressure can be several powers of ten off, so any etching, onset or end of growth there is unsure. At 175 °C in r²SCAN+rVV10 the cycles don't settle, but swing, and their mean is given. Such swings need the model's uniform layer, and may not be real. Up to 400 °C the film is etched as IrO3 in only some functionals (400 °C in rev-vdW-DF2; 400 °C in optB88-vdW; 100 to 400 °C in RPBE), so that may be their error. At 100 °C that gas's vapour pressure is about 1e-16 Pa in rev-vdW-DF2, 1e-25 Pa in r²SCAN+rVV10, 1e-17 Pa in optB88-vdW and 1e3 Pa in RPBE.", "rev-vdW-DF2": 423.0, "r²SCAN+rVV10": 448.0, "optB88-vdW": 448.0}, {"member": "Ir(hfac)(CO)2", "note": "None up to 923 K in RPBE. With shared crowding, 548 K. At 250 °C rev-vdW-DF2 favours solid C after Ir(hfac)(CO)2, by 0.84 eV an atom; and IrO2 after O2, by 0.47 eV an atom. The model keeps such atoms on top, for another dose to remove, so a real film may be less pure, or that solid. In the model all sites are alike, and each fragment and top has the best place that was found, so on this face every site can act as the step's edge, and the terraces have no paths of their own. As the precursor lands, a ligand already lets go of much of its hold on the metal, so its binding includes that, and its first barriers aren't those of the whole molecule. Whether a search finds such a form is partly chance, and can make similar precursors' binding differ by over 2 eV. The precursor's carbon has no sink in the model's main runs, so any that stays shuts the face, and limits the growth by assumption. A lack of deposition by the precursor alone, or a window's upper end, is therefore no sign that it's stable. In the other limit, if its carbon can also become graphite with no barrier, which may be too easy, the precursor alone still stops up to 650 °C in rev-vdW-DF2. Other residues, or fragments that don't reach bare C, can still shut the face, so that is no sign of stability either. IrO2 or IrO3 leaves as fast as its vapour pressure in the model allows at 325 to 650 °C in rev-vdW-DF2; 500 to 650 °C in r²SCAN+rVV10; 325 to 650 °C in optB88-vdW. That rate is an upper bound, and the pressure can be several powers of ten off, so any etching, onset or end of growth there is unsure. Such swings need the model's uniform layer, and may not be real. At 100 °C that gas's vapour pressure is about 1e-16 Pa in rev-vdW-DF2, 1e-25 Pa in r²SCAN+rVV10, 1e-17 Pa in optB88-vdW and 1e3 Pa in RPBE.", "rev-vdW-DF2": 398.0, "r²SCAN+rVV10": 398.0, "optB88-vdW": 398.0}, {"member": "IrCp(CO)2", "note": "None up to 923 K in RPBE. The cycles already deposit from 348 K in rev-vdW-DF2 (solid C), 373 K in r²SCAN+rVV10 (solid C) and 323 K in optB88-vdW (solid C), and only the favouring of that solid keeps this from counting. How much of it would form wasn't calculated. At 300 °C rev-vdW-DF2 favours solid C after IrCp(CO)2, by 1.51 eV an atom; and IrO2 after O2, by 0.42 eV an atom. The model keeps such atoms on top, for another dose to remove, so a real film may be less pure, or that solid. In the model all sites are alike, and each fragment and top has the best place that was found, so on this face every site can act as the step's edge, and the terraces have no paths of their own. As the precursor lands, a ligand already lets go of much of its hold on the metal, so its binding includes that, and its first barriers aren't those of the whole molecule. Whether a search finds such a form is partly chance, and can make similar precursors' binding differ by over 2 eV. The precursor's carbon has no sink in the model's main runs, so any that stays shuts the face, and limits the growth by assumption. A lack of deposition by the precursor alone, or a window's upper end, is therefore no sign that it's stable. In the other limit, if its carbon can also become graphite with no barrier, which may be too easy, the precursor alone first goes on depositing at 425 °C in rev-vdW-DF2. Only bare C atoms and chains become graphite, so any other fragments can jam the face, and delay that by over 100 K. IrO2 or IrO3 leaves as fast as its vapour pressure in the model allows at 325 to 650 °C in rev-vdW-DF2; 500 to 650 °C in r²SCAN+rVV10; 325 to 650 °C in optB88-vdW. That rate is an upper bound, and the pressure can be several powers of ten off, so any etching, onset or end of growth there is unsure. Up to 400 °C the film is etched as IrO3 in only some functionals (100 to 400 °C in RPBE), so that may be their error. At 100 °C that gas's vapour pressure is about 1e-16 Pa in rev-vdW-DF2, 1e-25 Pa in r²SCAN+rVV10, 1e-17 Pa in optB88-vdW and 1e3 Pa in RPBE.", "rev-vdW-DF2": 373.0, "r²SCAN+rVV10": 548.0, "optB88-vdW": 373.0}]}, {"quantity": "the lowest temperature at which the precursor by itself goes on depositing its metal, or a carbide, nitride, oxide or phosphide of it, in K", "methods_and_checks": ["Our own mean-field simulations of thermal ALD on one face of the film, every 25 °C from 50 to 650 °C, with rate constants from plane-wave DFT: rev-vdW-DF2's structures and vibrations, and each functional's single points. Doses are 10 Pa of the precursor for 2 s and 100 Pa of each co-reactant for 10 s. optB88-vdW is close kin to rev-vdW-DF2, and RPBE has no dispersion, which can give a molecule a false barrier to landing. The model has only the film's own surface and buries free carbon only where a quantity says so, so it can miss the decomposition that ends a real window. It assumes that by-products never return, so that an uphill cycle can run, that a dose of Si or B limits itself, and that just one layer of a compound film can react in a cycle, and mixes freely. It also assumes that H and a co-reactant's own species don't crowd the precursor's, though in DFT's layers they do. Many windows rest on that, so a note gives rev-vdW-DF2's value with shared crowding where it differs. Each cycle has its own list of steps, whose choice can change a carbon-bearing precursor's growth hundreds of times, and decide whether there is any. A full layer can jam, since a step's products need their whole size in it, which can give a false lack of growth. Growth can be very sensitive to those sizes: making one residue 7% smaller cut one cycle's a hundredfold, and giving fragments that differ only in H their own sizes, in place of one, moved some onsets by over 200 K, in several functionals alike. Growth counts as the film's where it's near its composition, the precursor doesn't go on depositing with its residues, and no one foreign solid stays favoured, with over one atom a nm² of its foreign elements on the face, through all the doses (in unlimited growth, the precursor's) of the last cycle, or of most of the last ones where they swing. One usually is after some dose, so a real film may be impure. Growth doesn't count as self-limited where a longer dose of the precursor, or of a co-reactant with Al or Zn, was found to raise the deposit steeply, to several layers. All four functionals put every checked deposition from a halide, a carbonyl or RuO4 too far uphill, by about half of its enthalpy's mean size, so a lack of growth, or etching, may be false even where they agree. This model missed our pass mark against published processes (70% of each outcome right, and temperatures within 50 K, better than guessing their median and 75% in order). So did an earlier version, whose cases guided its changes. It ran at its own doses, on flat faces, and is fitted to no case, but wasn't built blind to any. Growth counted, self-limited or not, at any temperature that the paper tried, unless one foreign solid stayed favoured. The figures are rev-vdW-DF2's. Its new cases are too few for a pass. Of 6 processes that grew the metal, it grew it in 3, but all of those are just old cases with one more dose. In 6 that grew an oxide or a nitride, it grew no metal, but nothing else either. For 7 precursors, its temperatures of decomposition were a mean 219 K from the published ones (42% of the absolute temperature; +162 K with its sign), or 120 K (23%; +40 K) if their carbon can become graphite, against 85 K for guessing their median. Many of the published ones are only upper bounds, and one is disputed. On the old cases, which are no test of the changes, it grew the metal in 19 of the 24 that did (RPBE in 4, and rev-vdW-DF2 in 2 if every adsorbate crowds every other), and wrongly in 3 of the 11 that didn't. It was off by 78 K (16%; +58 K) in 18 lowest reported temperatures of growth, against 47 K for guessing, and by 267 K (50%; +255 K) in 8 of decomposition, or 126 K (24%; +37 K) with graphite, against 86 K. Temperatures outside 50 to 650 °C count as those ends, and without graphite 9 of the 15 precursors didn't decompose below 650 °C. Most of the processes that grew the metal burn the ligands of Ru, Rh or Ir, and none confirms the model's growth from a chloride, or of a silicide or an aluminide. The model also missed our pass mark on published processes for Co, Cu, Ni, Pt, W and four nitrides, with no silicide or aluminide among them. They were listed beforehand, but the model was then changed after runs on closely related cycles, and a few weren't calculated. In rev-vdW-DF2 it grew the metal in 13 of 15 that did (7 if every adsorbate crowds every other, and 4 in RPBE), though two of those were only a Cu precursor's own decomposition. The count stayed at 13 until more of nitrogen's steps were added, which made it 14, but that came after these results had been seen, so the gain is no test. It grew the metal in just 2 of 12 more that had been set aside as poorer tests. It grew a conducting nitride in 2 of 10 that did, and only from 450 °C. Of 28 that gave an oxide, another nitride or nothing, it wrongly grew the conductor in 11 (4 with that crowding), and nothing in 14. With O₂ or O₃ as the only co-reactant, all 12 processes of Co, Cu, Ni and W really gave oxides, but it gave the metal in 7. It was off by a mean 122 K (23% of the absolute temperature; +89 K with its sign) in 11 lowest reported temperatures of growth, most of all on the nitrides, against 79 K for guessing their median. In 11 temperatures of decomposition, many only bounds and none on Cu or Ni, it was off by 264 K (51%; +264 K), or 135 K (26%; +84 K) with graphite, against 66 K. Those figures count as 650 °C the 2 that didn't grow below that, and the 7 that didn't decompose (1 with graphite)."], "members": [{"member": "Ir(C2H4)2(acac)", "note": "No temperature can be given in rev-vdW-DF2, r²SCAN+rVV10, optB88-vdW and RPBE. In the model all sites are alike, and each fragment and top has the best place that was found, so on this face every site can act as the step's edge, and the terraces have no paths of their own. The precursor's carbon has no sink in the model's main runs, so any that stays shuts the face, and limits the growth by assumption. A lack of deposition by the precursor alone, or a window's upper end, is therefore no sign that it's stable. In the other limit, if its carbon can also become graphite with no barrier, which may be too easy, the precursor alone first goes on depositing at 200 °C in rev-vdW-DF2. Only bare C atoms and chains become graphite, so any other fragments can jam the face, and delay that by over 100 K."}, {"member": "Ir(C2H4)2Cp", "note": "No temperature can be given in rev-vdW-DF2, r²SCAN+rVV10, optB88-vdW and RPBE. In the model all sites are alike, and each fragment and top has the best place that was found, so on this face every site can act as the step's edge, and the terraces have no paths of their own. As the precursor lands, a ligand already lets go of much of its hold on the metal, so its binding includes that, and its first barriers aren't those of the whole molecule. Whether a search finds such a form is partly chance, and can make similar precursors' binding differ by over 2 eV. The precursor's carbon has no sink in the model's main runs, so any that stays shuts the face, and limits the growth by assumption. A lack of deposition by the precursor alone, or a window's upper end, is therefore no sign that it's stable. In the other limit, if its carbon can also become graphite with no barrier, which may be too easy, the precursor alone first goes on depositing at 400 °C in rev-vdW-DF2. Only bare C atoms and chains become graphite, so any other fragments can jam the face, and delay that by over 100 K."}, {"member": "Ir(CH2CHCH2)(CO)3", "note": "Perhaps lower in rev-vdW-DF2 and optB88-vdW. With shared crowding, 348 K. In the model all sites are alike, and each fragment and top has the best place that was found, so on this face every site can act as the step's edge, and the terraces have no paths of their own. As the precursor lands, a ligand already lets go of much of its hold on the metal, so its binding includes that, and its first barriers aren't those of the whole molecule. Whether a search finds such a form is partly chance, and can make similar precursors' binding differ by over 2 eV. The precursor's carbon has no sink in the model's main runs, so any that stays shuts the face, and limits the growth by assumption. A lack of deposition by the precursor alone, or a window's upper end, is therefore no sign that it's stable. In the other limit, if its carbon can also become graphite with no barrier, which may be too easy, the precursor alone first goes on depositing at 50 °C in rev-vdW-DF2. Only bare C atoms and chains become graphite, so any other fragments can jam the face, and delay that by over 100 K.", "rev-vdW-DF2": 323.0, "r²SCAN+rVV10": 348.0, "optB88-vdW": 323.0}, {"member": "Ir(CH2CHCH2)3", "note": "Perhaps lower in rev-vdW-DF2, r²SCAN+rVV10 and optB88-vdW. In the model all sites are alike, and each fragment and top has the best place that was found, so on this face every site can act as the step's edge, and the terraces have no paths of their own. As the precursor lands, a ligand already lets go of much of its hold on the metal, so its binding includes that, and its first barriers aren't those of the whole molecule. Whether a search finds such a form is partly chance, and can make similar precursors' binding differ by over 2 eV. The precursor's carbon has no sink in the model's main runs, so any that stays shuts the face, and limits the growth by assumption. A lack of deposition by the precursor alone, or a window's upper end, is therefore no sign that it's stable. In the other limit, if its carbon can also become graphite with no barrier, which may be too easy, the precursor alone first goes on depositing at 50 °C in rev-vdW-DF2. Only bare C atoms and chains become graphite, so any other fragments can jam the face, and delay that by over 100 K.", "rev-vdW-DF2": 323.0, "r²SCAN+rVV10": 323.0, "optB88-vdW": 323.0, "RPBE": 523.0}, {"member": "Ir(CH2CHCHCH2)Cp", "note": "No temperature can be given in r²SCAN+rVV10 and RPBE. With shared crowding, none. In the model all sites are alike, and each fragment and top has the best place that was found, so on this face every site can act as the step's edge, and the terraces have no paths of their own. As the precursor lands, a ligand already lets go of much of its hold on the metal, so its binding includes that, and its first barriers aren't those of the whole molecule. Whether a search finds such a form is partly chance, and can make similar precursors' binding differ by over 2 eV. The precursor's carbon has no sink in the model's main runs, so any that stays shuts the face, and limits the growth by assumption. A lack of deposition by the precursor alone, or a window's upper end, is therefore no sign that it's stable. In the other limit, if its carbon can also become graphite with no barrier, which may be too easy, the precursor alone first goes on depositing at 375 °C in rev-vdW-DF2. Only bare C atoms and chains become graphite, so any other fragments can jam the face, and delay that by over 100 K.", "rev-vdW-DF2": 898.0, "optB88-vdW": 848.0}, {"member": "Ir(EtCp)(chd)", "note": "No temperature can be given in r²SCAN+rVV10. Perhaps lower in rev-vdW-DF2 and optB88-vdW. At 575 °C in r²SCAN+rVV10; 150 °C in optB88-vdW the deposit rises in step with the precursor's dose, though the precursor alone deposits almost nothing. That run has only the shared steps, and may crowd the precursor's own O, N or Si differently, so either result may be false. In the model all sites are alike, and each fragment and top has the best place that was found, so on this face every site can act as the step's edge, and the terraces have no paths of their own. As the precursor lands, a ligand already lets go of much of its hold on the metal, so its binding includes that, and its first barriers aren't those of the whole molecule. Whether a search finds such a form is partly chance, and can make similar precursors' binding differ by over 2 eV. The precursor's carbon has no sink in the model's main runs, so any that stays shuts the face, and limits the growth by assumption. A lack of deposition by the precursor alone, or a window's upper end, is therefore no sign that it's stable. In the other limit, if its carbon can also become graphite with no barrier, which may be too easy, the precursor alone first goes on depositing at 50 °C in rev-vdW-DF2. Only bare C atoms and chains become graphite, so any other fragments can jam the face, and delay that by over 100 K.", "rev-vdW-DF2": 323.0, "optB88-vdW": 323.0, "RPBE": 398.0}, {"member": "Ir(EtCp)(cod)", "note": "No temperature can be given in rev-vdW-DF2, r²SCAN+rVV10, optB88-vdW and RPBE. In the model all sites are alike, and each fragment and top has the best place that was found, so on this face every site can act as the step's edge, and the terraces have no paths of their own. As the precursor lands, a ligand already lets go of much of its hold on the metal, so its binding includes that, and its first barriers aren't those of the whole molecule. Whether a search finds such a form is partly chance, and can make similar precursors' binding differ by over 2 eV. The precursor's carbon has no sink in the model's main runs, so any that stays shuts the face, and limits the growth by assumption. A lack of deposition by the precursor alone, or a window's upper end, is therefore no sign that it's stable. In the other limit, if its carbon can also become graphite with no barrier, which may be too easy, the precursor alone first goes on depositing at 375 °C in rev-vdW-DF2. Only bare C atoms and chains become graphite, so any other fragments can jam the face, and delay that by over 100 K."}, {"member": "Ir(MeCp)(chd)", "note": "No temperature can be given in RPBE. At 575 °C in r²SCAN+rVV10; 50 °C in optB88-vdW the deposit rises in step with the precursor's dose, though the precursor alone deposits almost nothing. That run has only the shared steps, and may crowd the precursor's own O, N or Si differently, so either result may be false. In the model all sites are alike, and each fragment and top has the best place that was found, so on this face every site can act as the step's edge, and the terraces have no paths of their own. As the precursor lands, a ligand already lets go of much of its hold on the metal, so its binding includes that, and its first barriers aren't those of the whole molecule. Whether a search finds such a form is partly chance, and can make similar precursors' binding differ by over 2 eV. The precursor's carbon has no sink in the model's main runs, so any that stays shuts the face, and limits the growth by assumption. A lack of deposition by the precursor alone, or a window's upper end, is therefore no sign that it's stable. In the other limit, if its carbon can also become graphite with no barrier, which may be too easy, the precursor alone first goes on depositing at 75 °C in rev-vdW-DF2. Only bare C atoms and chains become graphite, so any other fragments can jam the face, and delay that by over 100 K.", "rev-vdW-DF2": 348.0, "r²SCAN+rVV10": 373.0, "optB88-vdW": 348.0}, {"member": "Ir(MeCp)(cod)", "note": "No temperature can be given in rev-vdW-DF2, r²SCAN+rVV10, optB88-vdW and RPBE. In the model all sites are alike, and each fragment and top has the best place that was found, so on this face every site can act as the step's edge, and the terraces have no paths of their own. As the precursor lands, a ligand already lets go of much of its hold on the metal, so its binding includes that, and its first barriers aren't those of the whole molecule. Whether a search finds such a form is partly chance, and can make similar precursors' binding differ by over 2 eV. The precursor's carbon has no sink in the model's main runs, so any that stays shuts the face, and limits the growth by assumption. A lack of deposition by the precursor alone, or a window's upper end, is therefore no sign that it's stable. In the other limit, if its carbon can also become graphite with no barrier, which may be too easy, the precursor alone first goes on depositing at 375 °C in rev-vdW-DF2. Only bare C atoms and chains become graphite, so any other fragments can jam the face, and delay that by over 100 K."}, {"member": "Ir(acac)(CO)2", "note": "No temperature can be given in RPBE. With shared crowding, 648 K. In the model all sites are alike, and each fragment and top has the best place that was found, so on this face every site can act as the step's edge, and the terraces have no paths of their own. As the precursor lands, a ligand already lets go of much of its hold on the metal, so its binding includes that, and its first barriers aren't those of the whole molecule. Whether a search finds such a form is partly chance, and can make similar precursors' binding differ by over 2 eV. The precursor's carbon has no sink in the model's main runs, so any that stays shuts the face, and limits the growth by assumption. A lack of deposition by the precursor alone, or a window's upper end, is therefore no sign that it's stable. In the other limit, if its carbon can also become graphite with no barrier, which may be too easy, the precursor alone first goes on depositing at 200 °C in rev-vdW-DF2. Only bare C atoms and chains become graphite, so any other fragments can jam the face, and delay that by over 100 K.", "rev-vdW-DF2": 898.0, "r²SCAN+rVV10": 823.0, "optB88-vdW": 523.0}, {"member": "Ir(acac)3", "note": "No temperature can be given in rev-vdW-DF2, r²SCAN+rVV10, optB88-vdW and RPBE. In the model all sites are alike, and each fragment and top has the best place that was found, so on this face every site can act as the step's edge, and the terraces have no paths of their own. The precursor's carbon has no sink in the model's main runs, so any that stays shuts the face, and limits the growth by assumption. A lack of deposition by the precursor alone, or a window's upper end, is therefore no sign that it's stable. In the other limit, if its carbon can also become graphite with no barrier, which may be too easy, the precursor alone first goes on depositing at 250 °C in rev-vdW-DF2. Only bare C atoms and chains become graphite, so any other fragments can jam the face, and delay that by over 100 K."}, {"member": "Ir(cod)Cp", "note": "No temperature can be given in rev-vdW-DF2, r²SCAN+rVV10, optB88-vdW and RPBE. In the model all sites are alike, and each fragment and top has the best place that was found, so on this face every site can act as the step's edge, and the terraces have no paths of their own. As the precursor lands, a ligand already lets go of much of its hold on the metal, so its binding includes that, and its first barriers aren't those of the whole molecule. Whether a search finds such a form is partly chance, and can make similar precursors' binding differ by over 2 eV. The precursor's carbon has no sink in the model's main runs, so any that stays shuts the face, and limits the growth by assumption. A lack of deposition by the precursor alone, or a window's upper end, is therefore no sign that it's stable. In the other limit, if its carbon can also become graphite with no barrier, which may be too easy, the precursor alone first goes on depositing at 400 °C in rev-vdW-DF2. Only bare C atoms and chains become graphite, so any other fragments can jam the face, and delay that by over 100 K."}, {"member": "Ir(hfac)(CO)2", "note": "No temperature can be given in rev-vdW-DF2, r²SCAN+rVV10, optB88-vdW and RPBE. In the model all sites are alike, and each fragment and top has the best place that was found, so on this face every site can act as the step's edge, and the terraces have no paths of their own. As the precursor lands, a ligand already lets go of much of its hold on the metal, so its binding includes that, and its first barriers aren't those of the whole molecule. Whether a search finds such a form is partly chance, and can make similar precursors' binding differ by over 2 eV. The precursor's carbon has no sink in the model's main runs, so any that stays shuts the face, and limits the growth by assumption. A lack of deposition by the precursor alone, or a window's upper end, is therefore no sign that it's stable. In the other limit, if its carbon can also become graphite with no barrier, which may be too easy, the precursor alone still stops up to 650 °C in rev-vdW-DF2. Other residues, or fragments that don't reach bare C, can still shut the face, so that is no sign of stability either."}, {"member": "IrCp(CO)2", "note": "No temperature can be given in rev-vdW-DF2, r²SCAN+rVV10 and RPBE. In the model all sites are alike, and each fragment and top has the best place that was found, so on this face every site can act as the step's edge, and the terraces have no paths of their own. As the precursor lands, a ligand already lets go of much of its hold on the metal, so its binding includes that, and its first barriers aren't those of the whole molecule. Whether a search finds such a form is partly chance, and can make similar precursors' binding differ by over 2 eV. The precursor's carbon has no sink in the model's main runs, so any that stays shuts the face, and limits the growth by assumption. A lack of deposition by the precursor alone, or a window's upper end, is therefore no sign that it's stable. In the other limit, if its carbon can also become graphite with no barrier, which may be too easy, the precursor alone first goes on depositing at 425 °C in rev-vdW-DF2. Only bare C atoms and chains become graphite, so any other fragments can jam the face, and delay that by over 100 K.", "optB88-vdW": 773.0}]}, {"quantity": "the lowest temperature at which one dose of the precursor by itself leaves a C atom a nm² in broken ligands, in K", "methods_and_checks": ["Our own mean-field simulations of thermal ALD on one face of the film, every 25 °C from 50 to 650 °C, with rate constants from plane-wave DFT: rev-vdW-DF2's structures and vibrations, and each functional's single points. Doses are 10 Pa of the precursor for 2 s and 100 Pa of each co-reactant for 10 s. optB88-vdW is close kin to rev-vdW-DF2, and RPBE has no dispersion, which can give a molecule a false barrier to landing. The model has only the film's own surface and buries free carbon only where a quantity says so, so it can miss the decomposition that ends a real window. It assumes that by-products never return, so that an uphill cycle can run, that a dose of Si or B limits itself, and that just one layer of a compound film can react in a cycle, and mixes freely. It also assumes that H and a co-reactant's own species don't crowd the precursor's, though in DFT's layers they do. Many windows rest on that, so a note gives rev-vdW-DF2's value with shared crowding where it differs. Each cycle has its own list of steps, whose choice can change a carbon-bearing precursor's growth hundreds of times, and decide whether there is any. A full layer can jam, since a step's products need their whole size in it, which can give a false lack of growth. Growth can be very sensitive to those sizes: making one residue 7% smaller cut one cycle's a hundredfold, and giving fragments that differ only in H their own sizes, in place of one, moved some onsets by over 200 K, in several functionals alike. Growth counts as the film's where it's near its composition, the precursor doesn't go on depositing with its residues, and no one foreign solid stays favoured, with over one atom a nm² of its foreign elements on the face, through all the doses (in unlimited growth, the precursor's) of the last cycle, or of most of the last ones where they swing. One usually is after some dose, so a real film may be impure. Growth doesn't count as self-limited where a longer dose of the precursor, or of a co-reactant with Al or Zn, was found to raise the deposit steeply, to several layers. All four functionals put every checked deposition from a halide, a carbonyl or RuO4 too far uphill, by about half of its enthalpy's mean size, so a lack of growth, or etching, may be false even where they agree. This model missed our pass mark against published processes (70% of each outcome right, and temperatures within 50 K, better than guessing their median and 75% in order). So did an earlier version, whose cases guided its changes. It ran at its own doses, on flat faces, and is fitted to no case, but wasn't built blind to any. Growth counted, self-limited or not, at any temperature that the paper tried, unless one foreign solid stayed favoured. The figures are rev-vdW-DF2's. Its new cases are too few for a pass. Of 6 processes that grew the metal, it grew it in 3, but all of those are just old cases with one more dose. In 6 that grew an oxide or a nitride, it grew no metal, but nothing else either. For 7 precursors, its temperatures of decomposition were a mean 219 K from the published ones (42% of the absolute temperature; +162 K with its sign), or 120 K (23%; +40 K) if their carbon can become graphite, against 85 K for guessing their median. Many of the published ones are only upper bounds, and one is disputed. On the old cases, which are no test of the changes, it grew the metal in 19 of the 24 that did (RPBE in 4, and rev-vdW-DF2 in 2 if every adsorbate crowds every other), and wrongly in 3 of the 11 that didn't. It was off by 78 K (16%; +58 K) in 18 lowest reported temperatures of growth, against 47 K for guessing, and by 267 K (50%; +255 K) in 8 of decomposition, or 126 K (24%; +37 K) with graphite, against 86 K. Temperatures outside 50 to 650 °C count as those ends, and without graphite 9 of the 15 precursors didn't decompose below 650 °C. Most of the processes that grew the metal burn the ligands of Ru, Rh or Ir, and none confirms the model's growth from a chloride, or of a silicide or an aluminide. The model also missed our pass mark on published processes for Co, Cu, Ni, Pt, W and four nitrides, with no silicide or aluminide among them. They were listed beforehand, but the model was then changed after runs on closely related cycles, and a few weren't calculated. In rev-vdW-DF2 it grew the metal in 13 of 15 that did (7 if every adsorbate crowds every other, and 4 in RPBE), though two of those were only a Cu precursor's own decomposition. The count stayed at 13 until more of nitrogen's steps were added, which made it 14, but that came after these results had been seen, so the gain is no test. It grew the metal in just 2 of 12 more that had been set aside as poorer tests. It grew a conducting nitride in 2 of 10 that did, and only from 450 °C. Of 28 that gave an oxide, another nitride or nothing, it wrongly grew the conductor in 11 (4 with that crowding), and nothing in 14. With O₂ or O₃ as the only co-reactant, all 12 processes of Co, Cu, Ni and W really gave oxides, but it gave the metal in 7. It was off by a mean 122 K (23% of the absolute temperature; +89 K with its sign) in 11 lowest reported temperatures of growth, most of all on the nitrides, against 79 K for guessing their median. In 11 temperatures of decomposition, many only bounds and none on Cu or Ni, it was off by 264 K (51%; +264 K), or 135 K (26%; +84 K) with graphite, against 66 K. Those figures count as 650 °C the 2 that didn't grow below that, and the 7 that didn't decompose (1 with graphite)."], "members": [{"member": "Ir(C2H4)2(acac)", "note": "Perhaps lower in rev-vdW-DF2, r²SCAN+rVV10, optB88-vdW and RPBE. In the model all sites are alike, and each fragment and top has the best place that was found, so on this face every site can act as the step's edge, and the terraces have no paths of their own. The precursor's carbon has no sink in the model's main runs, so any that stays shuts the face, and limits the growth by assumption. A lack of deposition by the precursor alone, or a window's upper end, is therefore no sign that it's stable. In the other limit, if its carbon can also become graphite with no barrier, which may be too easy, the precursor alone first goes on depositing at 200 °C in rev-vdW-DF2. Only bare C atoms and chains become graphite, so any other fragments can jam the face, and delay that by over 100 K.", "rev-vdW-DF2": 323.0, "r²SCAN+rVV10": 323.0, "optB88-vdW": 323.0, "RPBE": 323.0}, {"member": "Ir(C2H4)2Cp", "note": "Perhaps lower in rev-vdW-DF2, r²SCAN+rVV10, optB88-vdW and RPBE. In the model all sites are alike, and each fragment and top has the best place that was found, so on this face every site can act as the step's edge, and the terraces have no paths of their own. As the precursor lands, a ligand already lets go of much of its hold on the metal, so its binding includes that, and its first barriers aren't those of the whole molecule. Whether a search finds such a form is partly chance, and can make similar precursors' binding differ by over 2 eV. The precursor's carbon has no sink in the model's main runs, so any that stays shuts the face, and limits the growth by assumption. A lack of deposition by the precursor alone, or a window's upper end, is therefore no sign that it's stable. In the other limit, if its carbon can also become graphite with no barrier, which may be too easy, the precursor alone first goes on depositing at 400 °C in rev-vdW-DF2. Only bare C atoms and chains become graphite, so any other fragments can jam the face, and delay that by over 100 K.", "rev-vdW-DF2": 323.0, "r²SCAN+rVV10": 323.0, "optB88-vdW": 323.0, "RPBE": 323.0}, {"member": "Ir(CH2CHCH2)(CO)3", "note": "Perhaps lower in RPBE. With shared crowding, 323 K. In the model all sites are alike, and each fragment and top has the best place that was found, so on this face every site can act as the step's edge, and the terraces have no paths of their own. As the precursor lands, a ligand already lets go of much of its hold on the metal, so its binding includes that, and its first barriers aren't those of the whole molecule. Whether a search finds such a form is partly chance, and can make similar precursors' binding differ by over 2 eV. The precursor's carbon has no sink in the model's main runs, so any that stays shuts the face, and limits the growth by assumption. A lack of deposition by the precursor alone, or a window's upper end, is therefore no sign that it's stable. In the other limit, if its carbon can also become graphite with no barrier, which may be too easy, the precursor alone first goes on depositing at 50 °C in rev-vdW-DF2. Only bare C atoms and chains become graphite, so any other fragments can jam the face, and delay that by over 100 K.", "rev-vdW-DF2": 373.0, "r²SCAN+rVV10": 348.0, "optB88-vdW": 398.0, "RPBE": 323.0}, {"member": "Ir(CH2CHCH2)3", "note": "Perhaps lower in rev-vdW-DF2, r²SCAN+rVV10, optB88-vdW and RPBE. In the model all sites are alike, and each fragment and top has the best place that was found, so on this face every site can act as the step's edge, and the terraces have no paths of their own. As the precursor lands, a ligand already lets go of much of its hold on the metal, so its binding includes that, and its first barriers aren't those of the whole molecule. Whether a search finds such a form is partly chance, and can make similar precursors' binding differ by over 2 eV. The precursor's carbon has no sink in the model's main runs, so any that stays shuts the face, and limits the growth by assumption. A lack of deposition by the precursor alone, or a window's upper end, is therefore no sign that it's stable. In the other limit, if its carbon can also become graphite with no barrier, which may be too easy, the precursor alone first goes on depositing at 50 °C in rev-vdW-DF2. Only bare C atoms and chains become graphite, so any other fragments can jam the face, and delay that by over 100 K.", "rev-vdW-DF2": 323.0, "r²SCAN+rVV10": 323.0, "optB88-vdW": 323.0, "RPBE": 323.0}, {"member": "Ir(CH2CHCHCH2)Cp", "note": "Perhaps lower in rev-vdW-DF2, r²SCAN+rVV10, optB88-vdW and RPBE. In the model all sites are alike, and each fragment and top has the best place that was found, so on this face every site can act as the step's edge, and the terraces have no paths of their own. As the precursor lands, a ligand already lets go of much of its hold on the metal, so its binding includes that, and its first barriers aren't those of the whole molecule. Whether a search finds such a form is partly chance, and can make similar precursors' binding differ by over 2 eV. The precursor's carbon has no sink in the model's main runs, so any that stays shuts the face, and limits the growth by assumption. A lack of deposition by the precursor alone, or a window's upper end, is therefore no sign that it's stable. In the other limit, if its carbon can also become graphite with no barrier, which may be too easy, the precursor alone first goes on depositing at 375 °C in rev-vdW-DF2. Only bare C atoms and chains become graphite, so any other fragments can jam the face, and delay that by over 100 K.", "rev-vdW-DF2": 323.0, "r²SCAN+rVV10": 323.0, "optB88-vdW": 323.0, "RPBE": 323.0}, {"member": "Ir(EtCp)(chd)", "note": "Perhaps lower in rev-vdW-DF2, r²SCAN+rVV10, optB88-vdW and RPBE. At 575 °C in r²SCAN+rVV10; 150 °C in optB88-vdW the deposit rises in step with the precursor's dose, though the precursor alone deposits almost nothing. That run has only the shared steps, and may crowd the precursor's own O, N or Si differently, so either result may be false. In the model all sites are alike, and each fragment and top has the best place that was found, so on this face every site can act as the step's edge, and the terraces have no paths of their own. As the precursor lands, a ligand already lets go of much of its hold on the metal, so its binding includes that, and its first barriers aren't those of the whole molecule. Whether a search finds such a form is partly chance, and can make similar precursors' binding differ by over 2 eV. The precursor's carbon has no sink in the model's main runs, so any that stays shuts the face, and limits the growth by assumption. A lack of deposition by the precursor alone, or a window's upper end, is therefore no sign that it's stable. In the other limit, if its carbon can also become graphite with no barrier, which may be too easy, the precursor alone first goes on depositing at 50 °C in rev-vdW-DF2. Only bare C atoms and chains become graphite, so any other fragments can jam the face, and delay that by over 100 K.", "rev-vdW-DF2": 323.0, "r²SCAN+rVV10": 323.0, "optB88-vdW": 323.0, "RPBE": 323.0}, {"member": "Ir(EtCp)(cod)", "note": "Perhaps lower in rev-vdW-DF2, r²SCAN+rVV10, optB88-vdW and RPBE. In the model all sites are alike, and each fragment and top has the best place that was found, so on this face every site can act as the step's edge, and the terraces have no paths of their own. As the precursor lands, a ligand already lets go of much of its hold on the metal, so its binding includes that, and its first barriers aren't those of the whole molecule. Whether a search finds such a form is partly chance, and can make similar precursors' binding differ by over 2 eV. The precursor's carbon has no sink in the model's main runs, so any that stays shuts the face, and limits the growth by assumption. A lack of deposition by the precursor alone, or a window's upper end, is therefore no sign that it's stable. In the other limit, if its carbon can also become graphite with no barrier, which may be too easy, the precursor alone first goes on depositing at 375 °C in rev-vdW-DF2. Only bare C atoms and chains become graphite, so any other fragments can jam the face, and delay that by over 100 K.", "rev-vdW-DF2": 323.0, "r²SCAN+rVV10": 323.0, "optB88-vdW": 323.0, "RPBE": 323.0}, {"member": "Ir(MeCp)(chd)", "note": "Perhaps lower in rev-vdW-DF2, r²SCAN+rVV10, optB88-vdW and RPBE. At 575 °C in r²SCAN+rVV10; 50 °C in optB88-vdW the deposit rises in step with the precursor's dose, though the precursor alone deposits almost nothing. That run has only the shared steps, and may crowd the precursor's own O, N or Si differently, so either result may be false. In the model all sites are alike, and each fragment and top has the best place that was found, so on this face every site can act as the step's edge, and the terraces have no paths of their own. As the precursor lands, a ligand already lets go of much of its hold on the metal, so its binding includes that, and its first barriers aren't those of the whole molecule. Whether a search finds such a form is partly chance, and can make similar precursors' binding differ by over 2 eV. The precursor's carbon has no sink in the model's main runs, so any that stays shuts the face, and limits the growth by assumption. A lack of deposition by the precursor alone, or a window's upper end, is therefore no sign that it's stable. In the other limit, if its carbon can also become graphite with no barrier, which may be too easy, the precursor alone first goes on depositing at 75 °C in rev-vdW-DF2. Only bare C atoms and chains become graphite, so any other fragments can jam the face, and delay that by over 100 K.", "rev-vdW-DF2": 323.0, "r²SCAN+rVV10": 323.0, "optB88-vdW": 323.0, "RPBE": 323.0}, {"member": "Ir(MeCp)(cod)", "note": "Perhaps lower in rev-vdW-DF2, r²SCAN+rVV10, optB88-vdW and RPBE. In the model all sites are alike, and each fragment and top has the best place that was found, so on this face every site can act as the step's edge, and the terraces have no paths of their own. As the precursor lands, a ligand already lets go of much of its hold on the metal, so its binding includes that, and its first barriers aren't those of the whole molecule. Whether a search finds such a form is partly chance, and can make similar precursors' binding differ by over 2 eV. The precursor's carbon has no sink in the model's main runs, so any that stays shuts the face, and limits the growth by assumption. A lack of deposition by the precursor alone, or a window's upper end, is therefore no sign that it's stable. In the other limit, if its carbon can also become graphite with no barrier, which may be too easy, the precursor alone first goes on depositing at 375 °C in rev-vdW-DF2. Only bare C atoms and chains become graphite, so any other fragments can jam the face, and delay that by over 100 K.", "rev-vdW-DF2": 323.0, "r²SCAN+rVV10": 323.0, "optB88-vdW": 323.0, "RPBE": 323.0}, {"member": "Ir(acac)(CO)2", "note": "Perhaps lower in rev-vdW-DF2, r²SCAN+rVV10, optB88-vdW and RPBE. In the model all sites are alike, and each fragment and top has the best place that was found, so on this face every site can act as the step's edge, and the terraces have no paths of their own. As the precursor lands, a ligand already lets go of much of its hold on the metal, so its binding includes that, and its first barriers aren't those of the whole molecule. Whether a search finds such a form is partly chance, and can make similar precursors' binding differ by over 2 eV. The precursor's carbon has no sink in the model's main runs, so any that stays shuts the face, and limits the growth by assumption. A lack of deposition by the precursor alone, or a window's upper end, is therefore no sign that it's stable. In the other limit, if its carbon can also become graphite with no barrier, which may be too easy, the precursor alone first goes on depositing at 200 °C in rev-vdW-DF2. Only bare C atoms and chains become graphite, so any other fragments can jam the face, and delay that by over 100 K.", "rev-vdW-DF2": 323.0, "r²SCAN+rVV10": 323.0, "optB88-vdW": 323.0, "RPBE": 323.0}, {"member": "Ir(acac)3", "note": "None up to 923 K in RPBE. Perhaps lower in rev-vdW-DF2, r²SCAN+rVV10 and optB88-vdW. In the model all sites are alike, and each fragment and top has the best place that was found, so on this face every site can act as the step's edge, and the terraces have no paths of their own. The precursor's carbon has no sink in the model's main runs, so any that stays shuts the face, and limits the growth by assumption. A lack of deposition by the precursor alone, or a window's upper end, is therefore no sign that it's stable. In the other limit, if its carbon can also become graphite with no barrier, which may be too easy, the precursor alone first goes on depositing at 250 °C in rev-vdW-DF2. Only bare C atoms and chains become graphite, so any other fragments can jam the face, and delay that by over 100 K.", "rev-vdW-DF2": 323.0, "r²SCAN+rVV10": 323.0, "optB88-vdW": 323.0}, {"member": "Ir(cod)Cp", "note": "Perhaps lower in rev-vdW-DF2, r²SCAN+rVV10, optB88-vdW and RPBE. In the model all sites are alike, and each fragment and top has the best place that was found, so on this face every site can act as the step's edge, and the terraces have no paths of their own. As the precursor lands, a ligand already lets go of much of its hold on the metal, so its binding includes that, and its first barriers aren't those of the whole molecule. Whether a search finds such a form is partly chance, and can make similar precursors' binding differ by over 2 eV. The precursor's carbon has no sink in the model's main runs, so any that stays shuts the face, and limits the growth by assumption. A lack of deposition by the precursor alone, or a window's upper end, is therefore no sign that it's stable. In the other limit, if its carbon can also become graphite with no barrier, which may be too easy, the precursor alone first goes on depositing at 400 °C in rev-vdW-DF2. Only bare C atoms and chains become graphite, so any other fragments can jam the face, and delay that by over 100 K.", "rev-vdW-DF2": 323.0, "r²SCAN+rVV10": 323.0, "optB88-vdW": 323.0, "RPBE": 323.0}, {"member": "Ir(hfac)(CO)2", "note": "Perhaps lower in rev-vdW-DF2, r²SCAN+rVV10, optB88-vdW and RPBE. In the model all sites are alike, and each fragment and top has the best place that was found, so on this face every site can act as the step's edge, and the terraces have no paths of their own. As the precursor lands, a ligand already lets go of much of its hold on the metal, so its binding includes that, and its first barriers aren't those of the whole molecule. Whether a search finds such a form is partly chance, and can make similar precursors' binding differ by over 2 eV. The precursor's carbon has no sink in the model's main runs, so any that stays shuts the face, and limits the growth by assumption. A lack of deposition by the precursor alone, or a window's upper end, is therefore no sign that it's stable. In the other limit, if its carbon can also become graphite with no barrier, which may be too easy, the precursor alone still stops up to 650 °C in rev-vdW-DF2. Other residues, or fragments that don't reach bare C, can still shut the face, so that is no sign of stability either.", "rev-vdW-DF2": 323.0, "r²SCAN+rVV10": 323.0, "optB88-vdW": 323.0, "RPBE": 323.0}, {"member": "IrCp(CO)2", "note": "Perhaps lower in rev-vdW-DF2, r²SCAN+rVV10, optB88-vdW and RPBE. In the model all sites are alike, and each fragment and top has the best place that was found, so on this face every site can act as the step's edge, and the terraces have no paths of their own. As the precursor lands, a ligand already lets go of much of its hold on the metal, so its binding includes that, and its first barriers aren't those of the whole molecule. Whether a search finds such a form is partly chance, and can make similar precursors' binding differ by over 2 eV. The precursor's carbon has no sink in the model's main runs, so any that stays shuts the face, and limits the growth by assumption. A lack of deposition by the precursor alone, or a window's upper end, is therefore no sign that it's stable. In the other limit, if its carbon can also become graphite with no barrier, which may be too easy, the precursor alone first goes on depositing at 425 °C in rev-vdW-DF2. Only bare C atoms and chains become graphite, so any other fragments can jam the face, and delay that by over 100 K.", "rev-vdW-DF2": 323.0, "r²SCAN+rVV10": 323.0, "optB88-vdW": 323.0, "RPBE": 323.0}], "agreement": {"margin": 25.0, "all methods but RPBE": {"on_each_member's_sign": {"agree": 14, "disagree": 0}, "on_each_pair's_order": {"agree": 0, "disagree": 0, "too_close_to_tell": 91}}, "all methods": {"on_each_member's_sign": {"agree": 14, "disagree": 0}, "on_each_pair's_order": {"agree": 0, "disagree": 0, "too_close_to_tell": 91}}, "r²SCAN+rVV10 against rev-vdW-DF2": {"on_each_member's_sign": {"agree": 14, "disagree": 0}, "on_each_pair's_order": {"agree": 0, "disagree": 0, "too_close_to_tell": 91}, "mean_difference": -1.79, "mean_absolute_difference_as_percent_of_the_mean_size": 0.5, "mean_absolute_difference_in_changes_between_members_as_percent_of_their_mean_size": null}, "optB88-vdW against rev-vdW-DF2": {"on_each_member's_sign": {"agree": 14, "disagree": 0}, "on_each_pair's_order": {"agree": 13, "disagree": 0, "too_close_to_tell": 78}, "mean_difference": 1.79, "mean_absolute_difference_as_percent_of_the_mean_size": 0.5, "mean_absolute_difference_in_changes_between_members_as_percent_of_their_mean_size": null}, "RPBE against rev-vdW-DF2": {"on_each_member's_sign": {"agree": 13, "disagree": 0}, "on_each_pair's_order": {"agree": 0, "disagree": 0, "too_close_to_tell": 78}, "mean_difference": -3.85, "mean_absolute_difference_as_percent_of_the_mean_size": 1.2, "mean_absolute_difference_in_changes_between_members_as_percent_of_their_mean_size": null}}}, {"quantity": "the lowest temperature at which the precursor by itself goes on depositing if its carbon can also become graphite with no barrier, in K", "methods_and_checks": ["Our own mean-field simulations of thermal ALD on one face of the film, every 25 °C from 50 to 650 °C, with rate constants from plane-wave DFT: rev-vdW-DF2's structures and vibrations, and each functional's single points. Doses are 10 Pa of the precursor for 2 s and 100 Pa of each co-reactant for 10 s. optB88-vdW is close kin to rev-vdW-DF2, and RPBE has no dispersion, which can give a molecule a false barrier to landing. The model has only the film's own surface and buries free carbon only where a quantity says so, so it can miss the decomposition that ends a real window. It assumes that by-products never return, so that an uphill cycle can run, that a dose of Si or B limits itself, and that just one layer of a compound film can react in a cycle, and mixes freely. It also assumes that H and a co-reactant's own species don't crowd the precursor's, though in DFT's layers they do. Many windows rest on that, so a note gives rev-vdW-DF2's value with shared crowding where it differs. Each cycle has its own list of steps, whose choice can change a carbon-bearing precursor's growth hundreds of times, and decide whether there is any. A full layer can jam, since a step's products need their whole size in it, which can give a false lack of growth. Growth can be very sensitive to those sizes: making one residue 7% smaller cut one cycle's a hundredfold, and giving fragments that differ only in H their own sizes, in place of one, moved some onsets by over 200 K, in several functionals alike. Growth counts as the film's where it's near its composition, the precursor doesn't go on depositing with its residues, and no one foreign solid stays favoured, with over one atom a nm² of its foreign elements on the face, through all the doses (in unlimited growth, the precursor's) of the last cycle, or of most of the last ones where they swing. One usually is after some dose, so a real film may be impure. Growth doesn't count as self-limited where a longer dose of the precursor, or of a co-reactant with Al or Zn, was found to raise the deposit steeply, to several layers. All four functionals put every checked deposition from a halide, a carbonyl or RuO4 too far uphill, by about half of its enthalpy's mean size, so a lack of growth, or etching, may be false even where they agree. This model missed our pass mark against published processes (70% of each outcome right, and temperatures within 50 K, better than guessing their median and 75% in order). So did an earlier version, whose cases guided its changes. It ran at its own doses, on flat faces, and is fitted to no case, but wasn't built blind to any. Growth counted, self-limited or not, at any temperature that the paper tried, unless one foreign solid stayed favoured. The figures are rev-vdW-DF2's. Its new cases are too few for a pass. Of 6 processes that grew the metal, it grew it in 3, but all of those are just old cases with one more dose. In 6 that grew an oxide or a nitride, it grew no metal, but nothing else either. For 7 precursors, its temperatures of decomposition were a mean 219 K from the published ones (42% of the absolute temperature; +162 K with its sign), or 120 K (23%; +40 K) if their carbon can become graphite, against 85 K for guessing their median. Many of the published ones are only upper bounds, and one is disputed. On the old cases, which are no test of the changes, it grew the metal in 19 of the 24 that did (RPBE in 4, and rev-vdW-DF2 in 2 if every adsorbate crowds every other), and wrongly in 3 of the 11 that didn't. It was off by 78 K (16%; +58 K) in 18 lowest reported temperatures of growth, against 47 K for guessing, and by 267 K (50%; +255 K) in 8 of decomposition, or 126 K (24%; +37 K) with graphite, against 86 K. Temperatures outside 50 to 650 °C count as those ends, and without graphite 9 of the 15 precursors didn't decompose below 650 °C. Most of the processes that grew the metal burn the ligands of Ru, Rh or Ir, and none confirms the model's growth from a chloride, or of a silicide or an aluminide. The model also missed our pass mark on published processes for Co, Cu, Ni, Pt, W and four nitrides, with no silicide or aluminide among them. They were listed beforehand, but the model was then changed after runs on closely related cycles, and a few weren't calculated. In rev-vdW-DF2 it grew the metal in 13 of 15 that did (7 if every adsorbate crowds every other, and 4 in RPBE), though two of those were only a Cu precursor's own decomposition. The count stayed at 13 until more of nitrogen's steps were added, which made it 14, but that came after these results had been seen, so the gain is no test. It grew the metal in just 2 of 12 more that had been set aside as poorer tests. It grew a conducting nitride in 2 of 10 that did, and only from 450 °C. Of 28 that gave an oxide, another nitride or nothing, it wrongly grew the conductor in 11 (4 with that crowding), and nothing in 14. With O₂ or O₃ as the only co-reactant, all 12 processes of Co, Cu, Ni and W really gave oxides, but it gave the metal in 7. It was off by a mean 122 K (23% of the absolute temperature; +89 K with its sign) in 11 lowest reported temperatures of growth, most of all on the nitrides, against 79 K for guessing their median. In 11 temperatures of decomposition, many only bounds and none on Cu or Ni, it was off by 264 K (51%; +264 K), or 135 K (26%; +84 K) with graphite, against 66 K. Those figures count as 650 °C the 2 that didn't grow below that, and the 7 that didn't decompose (1 with graphite)."], "members": [{"member": "Ir(C2H4)2(acac)", "note": "In the model all sites are alike, and each fragment and top has the best place that was found, so on this face every site can act as the step's edge, and the terraces have no paths of their own. The precursor's carbon has no sink in the model's main runs, so any that stays shuts the face, and limits the growth by assumption. A lack of deposition by the precursor alone, or a window's upper end, is therefore no sign that it's stable. In the other limit, if its carbon can also become graphite with no barrier, which may be too easy, the precursor alone first goes on depositing at 200 °C in rev-vdW-DF2. Only bare C atoms and chains become graphite, so any other fragments can jam the face, and delay that by over 100 K.", "rev-vdW-DF2": 473.0, "RPBE": 573.0}, {"member": "Ir(C2H4)2Cp", "note": "Perhaps lower in r²SCAN+rVV10. In the model all sites are alike, and each fragment and top has the best place that was found, so on this face every site can act as the step's edge, and the terraces have no paths of their own. As the precursor lands, a ligand already lets go of much of its hold on the metal, so its binding includes that, and its first barriers aren't those of the whole molecule. Whether a search finds such a form is partly chance, and can make similar precursors' binding differ by over 2 eV. The precursor's carbon has no sink in the model's main runs, so any that stays shuts the face, and limits the growth by assumption. A lack of deposition by the precursor alone, or a window's upper end, is therefore no sign that it's stable. In the other limit, if its carbon can also become graphite with no barrier, which may be too easy, the precursor alone first goes on depositing at 400 °C in rev-vdW-DF2. Only bare C atoms and chains become graphite, so any other fragments can jam the face, and delay that by over 100 K.", "rev-vdW-DF2": 673.0, "r²SCAN+rVV10": 323.0, "optB88-vdW": 673.0}, {"member": "Ir(CH2CHCH2)(CO)3", "note": "Perhaps lower in rev-vdW-DF2 and optB88-vdW. With shared crowding, 348 K. In the model all sites are alike, and each fragment and top has the best place that was found, so on this face every site can act as the step's edge, and the terraces have no paths of their own. As the precursor lands, a ligand already lets go of much of its hold on the metal, so its binding includes that, and its first barriers aren't those of the whole molecule. Whether a search finds such a form is partly chance, and can make similar precursors' binding differ by over 2 eV. The precursor's carbon has no sink in the model's main runs, so any that stays shuts the face, and limits the growth by assumption. A lack of deposition by the precursor alone, or a window's upper end, is therefore no sign that it's stable. In the other limit, if its carbon can also become graphite with no barrier, which may be too easy, the precursor alone first goes on depositing at 50 °C in rev-vdW-DF2. Only bare C atoms and chains become graphite, so any other fragments can jam the face, and delay that by over 100 K.", "rev-vdW-DF2": 323.0, "r²SCAN+rVV10": 348.0, "optB88-vdW": 323.0}, {"member": "Ir(CH2CHCH2)3", "note": "Perhaps lower in rev-vdW-DF2, r²SCAN+rVV10 and optB88-vdW. In the model all sites are alike, and each fragment and top has the best place that was found, so on this face every site can act as the step's edge, and the terraces have no paths of their own. As the precursor lands, a ligand already lets go of much of its hold on the metal, so its binding includes that, and its first barriers aren't those of the whole molecule. Whether a search finds such a form is partly chance, and can make similar precursors' binding differ by over 2 eV. The precursor's carbon has no sink in the model's main runs, so any that stays shuts the face, and limits the growth by assumption. A lack of deposition by the precursor alone, or a window's upper end, is therefore no sign that it's stable. In the other limit, if its carbon can also become graphite with no barrier, which may be too easy, the precursor alone first goes on depositing at 50 °C in rev-vdW-DF2. Only bare C atoms and chains become graphite, so any other fragments can jam the face, and delay that by over 100 K.", "rev-vdW-DF2": 323.0, "r²SCAN+rVV10": 323.0, "optB88-vdW": 323.0, "RPBE": 523.0}, {"member": "Ir(CH2CHCHCH2)Cp", "note": "In the model all sites are alike, and each fragment and top has the best place that was found, so on this face every site can act as the step's edge, and the terraces have no paths of their own. As the precursor lands, a ligand already lets go of much of its hold on the metal, so its binding includes that, and its first barriers aren't those of the whole molecule. Whether a search finds such a form is partly chance, and can make similar precursors' binding differ by over 2 eV. The precursor's carbon has no sink in the model's main runs, so any that stays shuts the face, and limits the growth by assumption. A lack of deposition by the precursor alone, or a window's upper end, is therefore no sign that it's stable. In the other limit, if its carbon can also become graphite with no barrier, which may be too easy, the precursor alone first goes on depositing at 375 °C in rev-vdW-DF2. Only bare C atoms and chains become graphite, so any other fragments can jam the face, and delay that by over 100 K.", "rev-vdW-DF2": 648.0, "r²SCAN+rVV10": 673.0, "RPBE": 548.0}, {"member": "Ir(EtCp)(chd)", "note": "Perhaps lower in rev-vdW-DF2 and optB88-vdW. At 575 °C in r²SCAN+rVV10; 150 °C in optB88-vdW the deposit rises in step with the precursor's dose, though the precursor alone deposits almost nothing. That run has only the shared steps, and may crowd the precursor's own O, N or Si differently, so either result may be false. In the model all sites are alike, and each fragment and top has the best place that was found, so on this face every site can act as the step's edge, and the terraces have no paths of their own. As the precursor lands, a ligand already lets go of much of its hold on the metal, so its binding includes that, and its first barriers aren't those of the whole molecule. Whether a search finds such a form is partly chance, and can make similar precursors' binding differ by over 2 eV. The precursor's carbon has no sink in the model's main runs, so any that stays shuts the face, and limits the growth by assumption. A lack of deposition by the precursor alone, or a window's upper end, is therefore no sign that it's stable. In the other limit, if its carbon can also become graphite with no barrier, which may be too easy, the precursor alone first goes on depositing at 50 °C in rev-vdW-DF2. Only bare C atoms and chains become graphite, so any other fragments can jam the face, and delay that by over 100 K.", "rev-vdW-DF2": 323.0, "r²SCAN+rVV10": 748.0, "optB88-vdW": 323.0, "RPBE": 398.0}, {"member": "Ir(EtCp)(cod)", "note": "In the model all sites are alike, and each fragment and top has the best place that was found, so on this face every site can act as the step's edge, and the terraces have no paths of their own. As the precursor lands, a ligand already lets go of much of its hold on the metal, so its binding includes that, and its first barriers aren't those of the whole molecule. Whether a search finds such a form is partly chance, and can make similar precursors' binding differ by over 2 eV. The precursor's carbon has no sink in the model's main runs, so any that stays shuts the face, and limits the growth by assumption. A lack of deposition by the precursor alone, or a window's upper end, is therefore no sign that it's stable. In the other limit, if its carbon can also become graphite with no barrier, which may be too easy, the precursor alone first goes on depositing at 375 °C in rev-vdW-DF2. Only bare C atoms and chains become graphite, so any other fragments can jam the face, and delay that by over 100 K.", "rev-vdW-DF2": 648.0, "r²SCAN+rVV10": 673.0, "optB88-vdW": 673.0, "RPBE": 673.0}, {"member": "Ir(MeCp)(chd)", "note": "At 575 °C in r²SCAN+rVV10; 50 °C in optB88-vdW the deposit rises in step with the precursor's dose, though the precursor alone deposits almost nothing. That run has only the shared steps, and may crowd the precursor's own O, N or Si differently, so either result may be false. In the model all sites are alike, and each fragment and top has the best place that was found, so on this face every site can act as the step's edge, and the terraces have no paths of their own. As the precursor lands, a ligand already lets go of much of its hold on the metal, so its binding includes that, and its first barriers aren't those of the whole molecule. Whether a search finds such a form is partly chance, and can make similar precursors' binding differ by over 2 eV. The precursor's carbon has no sink in the model's main runs, so any that stays shuts the face, and limits the growth by assumption. A lack of deposition by the precursor alone, or a window's upper end, is therefore no sign that it's stable. In the other limit, if its carbon can also become graphite with no barrier, which may be too easy, the precursor alone first goes on depositing at 75 °C in rev-vdW-DF2. Only bare C atoms and chains become graphite, so any other fragments can jam the face, and delay that by over 100 K.", "rev-vdW-DF2": 348.0, "r²SCAN+rVV10": 373.0, "optB88-vdW": 348.0}, {"member": "Ir(MeCp)(cod)", "note": "In the model all sites are alike, and each fragment and top has the best place that was found, so on this face every site can act as the step's edge, and the terraces have no paths of their own. As the precursor lands, a ligand already lets go of much of its hold on the metal, so its binding includes that, and its first barriers aren't those of the whole molecule. Whether a search finds such a form is partly chance, and can make similar precursors' binding differ by over 2 eV. The precursor's carbon has no sink in the model's main runs, so any that stays shuts the face, and limits the growth by assumption. A lack of deposition by the precursor alone, or a window's upper end, is therefore no sign that it's stable. In the other limit, if its carbon can also become graphite with no barrier, which may be too easy, the precursor alone first goes on depositing at 375 °C in rev-vdW-DF2. Only bare C atoms and chains become graphite, so any other fragments can jam the face, and delay that by over 100 K.", "rev-vdW-DF2": 648.0, "r²SCAN+rVV10": 673.0, "optB88-vdW": 648.0, "RPBE": 548.0}, {"member": "Ir(acac)(CO)2", "note": "In the model all sites are alike, and each fragment and top has the best place that was found, so on this face every site can act as the step's edge, and the terraces have no paths of their own. As the precursor lands, a ligand already lets go of much of its hold on the metal, so its binding includes that, and its first barriers aren't those of the whole molecule. Whether a search finds such a form is partly chance, and can make similar precursors' binding differ by over 2 eV. The precursor's carbon has no sink in the model's main runs, so any that stays shuts the face, and limits the growth by assumption. A lack of deposition by the precursor alone, or a window's upper end, is therefore no sign that it's stable. In the other limit, if its carbon can also become graphite with no barrier, which may be too easy, the precursor alone first goes on depositing at 200 °C in rev-vdW-DF2. Only bare C atoms and chains become graphite, so any other fragments can jam the face, and delay that by over 100 K.", "rev-vdW-DF2": 473.0, "RPBE": 448.0}, {"member": "Ir(acac)3", "note": "No temperature can be given in RPBE. In the model all sites are alike, and each fragment and top has the best place that was found, so on this face every site can act as the step's edge, and the terraces have no paths of their own. The precursor's carbon has no sink in the model's main runs, so any that stays shuts the face, and limits the growth by assumption. A lack of deposition by the precursor alone, or a window's upper end, is therefore no sign that it's stable. In the other limit, if its carbon can also become graphite with no barrier, which may be too easy, the precursor alone first goes on depositing at 250 °C in rev-vdW-DF2. Only bare C atoms and chains become graphite, so any other fragments can jam the face, and delay that by over 100 K.", "rev-vdW-DF2": 523.0, "r²SCAN+rVV10": 548.0}, {"member": "Ir(cod)Cp", "note": "With shared crowding, 648 K. In the model all sites are alike, and each fragment and top has the best place that was found, so on this face every site can act as the step's edge, and the terraces have no paths of their own. As the precursor lands, a ligand already lets go of much of its hold on the metal, so its binding includes that, and its first barriers aren't those of the whole molecule. Whether a search finds such a form is partly chance, and can make similar precursors' binding differ by over 2 eV. The precursor's carbon has no sink in the model's main runs, so any that stays shuts the face, and limits the growth by assumption. A lack of deposition by the precursor alone, or a window's upper end, is therefore no sign that it's stable. In the other limit, if its carbon can also become graphite with no barrier, which may be too easy, the precursor alone first goes on depositing at 400 °C in rev-vdW-DF2. Only bare C atoms and chains become graphite, so any other fragments can jam the face, and delay that by over 100 K.", "rev-vdW-DF2": 673.0, "r²SCAN+rVV10": 673.0, "optB88-vdW": 673.0, "RPBE": 573.0}, {"member": "Ir(hfac)(CO)2", "note": "No temperature can be given in rev-vdW-DF2, optB88-vdW and RPBE. In the model all sites are alike, and each fragment and top has the best place that was found, so on this face every site can act as the step's edge, and the terraces have no paths of their own. As the precursor lands, a ligand already lets go of much of its hold on the metal, so its binding includes that, and its first barriers aren't those of the whole molecule. Whether a search finds such a form is partly chance, and can make similar precursors' binding differ by over 2 eV. The precursor's carbon has no sink in the model's main runs, so any that stays shuts the face, and limits the growth by assumption. A lack of deposition by the precursor alone, or a window's upper end, is therefore no sign that it's stable. In the other limit, if its carbon can also become graphite with no barrier, which may be too easy, the precursor alone still stops up to 650 °C in rev-vdW-DF2. Other residues, or fragments that don't reach bare C, can still shut the face, so that is no sign of stability either.", "r²SCAN+rVV10": 923.0}, {"member": "IrCp(CO)2", "note": "In the model all sites are alike, and each fragment and top has the best place that was found, so on this face every site can act as the step's edge, and the terraces have no paths of their own. As the precursor lands, a ligand already lets go of much of its hold on the metal, so its binding includes that, and its first barriers aren't those of the whole molecule. Whether a search finds such a form is partly chance, and can make similar precursors' binding differ by over 2 eV. The precursor's carbon has no sink in the model's main runs, so any that stays shuts the face, and limits the growth by assumption. A lack of deposition by the precursor alone, or a window's upper end, is therefore no sign that it's stable. In the other limit, if its carbon can also become graphite with no barrier, which may be too easy, the precursor alone first goes on depositing at 425 °C in rev-vdW-DF2. Only bare C atoms and chains become graphite, so any other fragments can jam the face, and delay that by over 100 K.", "rev-vdW-DF2": 698.0, "r²SCAN+rVV10": 698.0, "optB88-vdW": 698.0, "RPBE": 648.0}]}, {"quantity": "the width of the film's window of self-limited growth up to 400 °C, in K (25 for each temperature in it)", "methods_and_checks": ["Our own mean-field simulations of thermal ALD on one face of the film, every 25 °C from 50 to 650 °C, with rate constants from plane-wave DFT: rev-vdW-DF2's structures and vibrations, and each functional's single points. Doses are 10 Pa of the precursor for 2 s and 100 Pa of each co-reactant for 10 s. optB88-vdW is close kin to rev-vdW-DF2, and RPBE has no dispersion, which can give a molecule a false barrier to landing. The model has only the film's own surface and buries free carbon only where a quantity says so, so it can miss the decomposition that ends a real window. It assumes that by-products never return, so that an uphill cycle can run, that a dose of Si or B limits itself, and that just one layer of a compound film can react in a cycle, and mixes freely. It also assumes that H and a co-reactant's own species don't crowd the precursor's, though in DFT's layers they do. Many windows rest on that, so a note gives rev-vdW-DF2's value with shared crowding where it differs. Each cycle has its own list of steps, whose choice can change a carbon-bearing precursor's growth hundreds of times, and decide whether there is any. A full layer can jam, since a step's products need their whole size in it, which can give a false lack of growth. Growth can be very sensitive to those sizes: making one residue 7% smaller cut one cycle's a hundredfold, and giving fragments that differ only in H their own sizes, in place of one, moved some onsets by over 200 K, in several functionals alike. Growth counts as the film's where it's near its composition, the precursor doesn't go on depositing with its residues, and no one foreign solid stays favoured, with over one atom a nm² of its foreign elements on the face, through all the doses (in unlimited growth, the precursor's) of the last cycle, or of most of the last ones where they swing. One usually is after some dose, so a real film may be impure. Growth doesn't count as self-limited where a longer dose of the precursor, or of a co-reactant with Al or Zn, was found to raise the deposit steeply, to several layers. All four functionals put every checked deposition from a halide, a carbonyl or RuO4 too far uphill, by about half of its enthalpy's mean size, so a lack of growth, or etching, may be false even where they agree. This model missed our pass mark against published processes (70% of each outcome right, and temperatures within 50 K, better than guessing their median and 75% in order). So did an earlier version, whose cases guided its changes. It ran at its own doses, on flat faces, and is fitted to no case, but wasn't built blind to any. Growth counted, self-limited or not, at any temperature that the paper tried, unless one foreign solid stayed favoured. The figures are rev-vdW-DF2's. Its new cases are too few for a pass. Of 6 processes that grew the metal, it grew it in 3, but all of those are just old cases with one more dose. In 6 that grew an oxide or a nitride, it grew no metal, but nothing else either. For 7 precursors, its temperatures of decomposition were a mean 219 K from the published ones (42% of the absolute temperature; +162 K with its sign), or 120 K (23%; +40 K) if their carbon can become graphite, against 85 K for guessing their median. Many of the published ones are only upper bounds, and one is disputed. On the old cases, which are no test of the changes, it grew the metal in 19 of the 24 that did (RPBE in 4, and rev-vdW-DF2 in 2 if every adsorbate crowds every other), and wrongly in 3 of the 11 that didn't. It was off by 78 K (16%; +58 K) in 18 lowest reported temperatures of growth, against 47 K for guessing, and by 267 K (50%; +255 K) in 8 of decomposition, or 126 K (24%; +37 K) with graphite, against 86 K. Temperatures outside 50 to 650 °C count as those ends, and without graphite 9 of the 15 precursors didn't decompose below 650 °C. Most of the processes that grew the metal burn the ligands of Ru, Rh or Ir, and none confirms the model's growth from a chloride, or of a silicide or an aluminide. The model also missed our pass mark on published processes for Co, Cu, Ni, Pt, W and four nitrides, with no silicide or aluminide among them. They were listed beforehand, but the model was then changed after runs on closely related cycles, and a few weren't calculated. In rev-vdW-DF2 it grew the metal in 13 of 15 that did (7 if every adsorbate crowds every other, and 4 in RPBE), though two of those were only a Cu precursor's own decomposition. The count stayed at 13 until more of nitrogen's steps were added, which made it 14, but that came after these results had been seen, so the gain is no test. It grew the metal in just 2 of 12 more that had been set aside as poorer tests. It grew a conducting nitride in 2 of 10 that did, and only from 450 °C. Of 28 that gave an oxide, another nitride or nothing, it wrongly grew the conductor in 11 (4 with that crowding), and nothing in 14. With O₂ or O₃ as the only co-reactant, all 12 processes of Co, Cu, Ni and W really gave oxides, but it gave the metal in 7. It was off by a mean 122 K (23% of the absolute temperature; +89 K with its sign) in 11 lowest reported temperatures of growth, most of all on the nitrides, against 79 K for guessing their median. In 11 temperatures of decomposition, many only bounds and none on Cu or Ni, it was off by 264 K (51%; +264 K), or 135 K (26%; +84 K) with graphite, against 66 K. Those figures count as 650 °C the 2 that didn't grow below that, and the 7 that didn't decompose (1 with graphite)."], "members": [{"member": "Ir(C2H4)2(acac)", "note": "With shared crowding, 175 K. The precursor's own deposition leaves 50 K of rev-vdW-DF2's window if its carbon can also become graphite with no barrier. At 250 °C rev-vdW-DF2 favours solid C after Ir(C2H4)2(acac), by 1.15 eV an atom; and IrO2 after O2, by 0.47 eV an atom. The model keeps such atoms on top, for another dose to remove, so a real film may be less pure, or that solid. In the model all sites are alike, and each fragment and top has the best place that was found, so on this face every site can act as the step's edge, and the terraces have no paths of their own. The precursor's carbon has no sink in the model's main runs, so any that stays shuts the face, and limits the growth by assumption. A lack of deposition by the precursor alone, or a window's upper end, is therefore no sign that it's stable. In the other limit, if its carbon can also become graphite with no barrier, which may be too easy, the precursor alone first goes on depositing at 200 °C in rev-vdW-DF2. Only bare C atoms and chains become graphite, so any other fragments can jam the face, and delay that by over 100 K. IrO2 or IrO3 leaves as fast as its vapour pressure in the model allows at 325 to 650 °C in rev-vdW-DF2; 500 to 650 °C in r²SCAN+rVV10; 325 to 650 °C in optB88-vdW. That rate is an upper bound, and the pressure can be several powers of ten off, so any etching, onset or end of growth there is unsure. Up to 400 °C the film is etched as IrO3 in only some functionals (400 °C in rev-vdW-DF2; 400 °C in optB88-vdW; 100 to 400 °C in RPBE), so that may be their error. At 100 °C that gas's vapour pressure is about 1e-16 Pa in rev-vdW-DF2, 1e-25 Pa in r²SCAN+rVV10, 1e-17 Pa in optB88-vdW and 1e3 Pa in RPBE.", "rev-vdW-DF2": 225.0, "r²SCAN+rVV10": 275.0, "optB88-vdW": 250.0, "RPBE": 0.0}, {"member": "Ir(C2H4)2Cp", "note": "With shared crowding, 150 K. At 275 °C rev-vdW-DF2 favours solid C after Ir(C2H4)2Cp, by 1.11 eV an atom; and IrO2 after O2, by 0.44 eV an atom. The model keeps such atoms on top, for another dose to remove, so a real film may be less pure, or that solid. In the model all sites are alike, and each fragment and top has the best place that was found, so on this face every site can act as the step's edge, and the terraces have no paths of their own. As the precursor lands, a ligand already lets go of much of its hold on the metal, so its binding includes that, and its first barriers aren't those of the whole molecule. Whether a search finds such a form is partly chance, and can make similar precursors' binding differ by over 2 eV. The precursor's carbon has no sink in the model's main runs, so any that stays shuts the face, and limits the growth by assumption. A lack of deposition by the precursor alone, or a window's upper end, is therefore no sign that it's stable. In the other limit, if its carbon can also become graphite with no barrier, which may be too easy, the precursor alone first goes on depositing at 400 °C in rev-vdW-DF2. Only bare C atoms and chains become graphite, so any other fragments can jam the face, and delay that by over 100 K. IrO2 or IrO3 leaves as fast as its vapour pressure in the model allows at 325 to 650 °C in rev-vdW-DF2; 500 to 650 °C in r²SCAN+rVV10; 325 to 650 °C in optB88-vdW. That rate is an upper bound, and the pressure can be several powers of ten off, so any etching, onset or end of growth there is unsure. Up to 400 °C the film is etched as IrO3 in only some functionals (400 °C in rev-vdW-DF2; 175 to 400 °C in RPBE), so that may be their error. At 175 °C that gas's vapour pressure is about 1e-12 Pa in rev-vdW-DF2, 1e-19 Pa in r²SCAN+rVV10, 1e-13 Pa in optB88-vdW and 1e4 Pa in RPBE.", "rev-vdW-DF2": 250.0, "r²SCAN+rVV10": 200.0, "optB88-vdW": 275.0}, {"member": "Ir(CH2CHCH2)(CO)3", "note": "In the model all sites are alike, and each fragment and top has the best place that was found, so on this face every site can act as the step's edge, and the terraces have no paths of their own. As the precursor lands, a ligand already lets go of much of its hold on the metal, so its binding includes that, and its first barriers aren't those of the whole molecule. Whether a search finds such a form is partly chance, and can make similar precursors' binding differ by over 2 eV. The precursor's carbon has no sink in the model's main runs, so any that stays shuts the face, and limits the growth by assumption. A lack of deposition by the precursor alone, or a window's upper end, is therefore no sign that it's stable. In the other limit, if its carbon can also become graphite with no barrier, which may be too easy, the precursor alone first goes on depositing at 50 °C in rev-vdW-DF2. Only bare C atoms and chains become graphite, so any other fragments can jam the face, and delay that by over 100 K. IrO2 or IrO3 leaves as fast as its vapour pressure in the model allows at 325 to 650 °C in rev-vdW-DF2; 500 to 650 °C in r²SCAN+rVV10; 325 to 650 °C in optB88-vdW. That rate is an upper bound, and the pressure can be several powers of ten off, so any etching, onset or end of growth there is unsure. Up to 400 °C the film is etched as IrO3 in only some functionals (200 to 400 °C in RPBE), so that may be their error. At 200 °C that gas's vapour pressure is about 1e-11 Pa in rev-vdW-DF2, 1e-17 Pa in r²SCAN+rVV10, 1e-11 Pa in optB88-vdW and 1e5 Pa in RPBE.", "rev-vdW-DF2": 0.0, "r²SCAN+rVV10": 0.0, "optB88-vdW": 0.0, "RPBE": 100.0}, {"member": "Ir(CH2CHCH2)3", "note": "With shared crowding, 0 K. The precursor's own deposition leaves 0 K of rev-vdW-DF2's window if its carbon can also become graphite with no barrier. At 300 °C rev-vdW-DF2 favours solid C after Ir(CH2CHCH2)3, by 1.25 eV an atom; and IrO2 after O2, by 0.42 eV an atom. The model keeps such atoms on top, for another dose to remove, so a real film may be less pure, or that solid. In the model all sites are alike, and each fragment and top has the best place that was found, so on this face every site can act as the step's edge, and the terraces have no paths of their own. As the precursor lands, a ligand already lets go of much of its hold on the metal, so its binding includes that, and its first barriers aren't those of the whole molecule. Whether a search finds such a form is partly chance, and can make similar precursors' binding differ by over 2 eV. The precursor's carbon has no sink in the model's main runs, so any that stays shuts the face, and limits the growth by assumption. A lack of deposition by the precursor alone, or a window's upper end, is therefore no sign that it's stable. In the other limit, if its carbon can also become graphite with no barrier, which may be too easy, the precursor alone first goes on depositing at 50 °C in rev-vdW-DF2. Only bare C atoms and chains become graphite, so any other fragments can jam the face, and delay that by over 100 K. IrO2 or IrO3 leaves as fast as its vapour pressure in the model allows at 325 to 650 °C in rev-vdW-DF2; 500 to 650 °C in r²SCAN+rVV10; 325 to 650 °C in optB88-vdW. That rate is an upper bound, and the pressure can be several powers of ten off, so any etching, onset or end of growth there is unsure. Growth counts as self-limited at 300 °C in rev-vdW-DF2; 350 °C in r²SCAN+rVV10; 300 °C in optB88-vdW, though it's unlimited at a lower temperature. Only thresholds tell the two apart, so it may still rise in step with the dose. Up to 400 °C the film is etched as IrO3 in only some functionals (150 to 400 °C in RPBE), so that may be their error. At 150 °C that gas's vapour pressure is about 1e-13 Pa in rev-vdW-DF2, 1e-20 Pa in r²SCAN+rVV10, 1e-14 Pa in optB88-vdW and 1e4 Pa in RPBE.", "rev-vdW-DF2": 25.0, "r²SCAN+rVV10": 25.0, "optB88-vdW": 25.0, "RPBE": 100.0}, {"member": "Ir(CH2CHCHCH2)Cp", "note": "With shared crowding, 75 K. The precursor's own deposition leaves 150 K of rev-vdW-DF2's window if its carbon can also become graphite with no barrier. At 300 °C rev-vdW-DF2 favours solid C after Ir(CH2CHCHCH2)Cp, by 0.91 eV an atom; and IrO2 after O2, by 0.42 eV an atom. The model keeps such atoms on top, for another dose to remove, so a real film may be less pure, or that solid. In the model all sites are alike, and each fragment and top has the best place that was found, so on this face every site can act as the step's edge, and the terraces have no paths of their own. As the precursor lands, a ligand already lets go of much of its hold on the metal, so its binding includes that, and its first barriers aren't those of the whole molecule. Whether a search finds such a form is partly chance, and can make similar precursors' binding differ by over 2 eV. The precursor's carbon has no sink in the model's main runs, so any that stays shuts the face, and limits the growth by assumption. A lack of deposition by the precursor alone, or a window's upper end, is therefore no sign that it's stable. In the other limit, if its carbon can also become graphite with no barrier, which may be too easy, the precursor alone first goes on depositing at 375 °C in rev-vdW-DF2. Only bare C atoms and chains become graphite, so any other fragments can jam the face, and delay that by over 100 K. IrO2 or IrO3 leaves as fast as its vapour pressure in the model allows at 325 to 650 °C in rev-vdW-DF2; 500 to 650 °C in r²SCAN+rVV10; 325 to 650 °C in optB88-vdW. That rate is an upper bound, and the pressure can be several powers of ten off, so any etching, onset or end of growth there is unsure. Up to 400 °C the film is etched as IrO3 in only some functionals (400 °C in rev-vdW-DF2; 150 to 175 and 225 to 400 °C in RPBE), so that may be their error. At 150 °C that gas's vapour pressure is about 1e-13 Pa in rev-vdW-DF2, 1e-20 Pa in r²SCAN+rVV10, 1e-14 Pa in optB88-vdW and 1e4 Pa in RPBE.", "rev-vdW-DF2": 175.0, "r²SCAN+rVV10": 150.0, "optB88-vdW": 250.0}, {"member": "Ir(EtCp)(chd)", "note": "With shared crowding, 150 K. The precursor's own deposition leaves 200 K of rev-vdW-DF2's window if its carbon can also become graphite with no barrier. At 275 °C rev-vdW-DF2 favours solid C after Ir(EtCp)(chd), by 0.83 eV an atom; and IrO2 after O2, by 0.44 eV an atom. The model keeps such atoms on top, for another dose to remove, so a real film may be less pure, or that solid. At 575 °C in r²SCAN+rVV10; 150 °C in optB88-vdW the deposit rises in step with the precursor's dose, though the precursor alone deposits almost nothing. That run has only the shared steps, and may crowd the precursor's own O, N or Si differently, so either result may be false. In the model all sites are alike, and each fragment and top has the best place that was found, so on this face every site can act as the step's edge, and the terraces have no paths of their own. As the precursor lands, a ligand already lets go of much of its hold on the metal, so its binding includes that, and its first barriers aren't those of the whole molecule. Whether a search finds such a form is partly chance, and can make similar precursors' binding differ by over 2 eV. The precursor's carbon has no sink in the model's main runs, so any that stays shuts the face, and limits the growth by assumption. A lack of deposition by the precursor alone, or a window's upper end, is therefore no sign that it's stable. In the other limit, if its carbon can also become graphite with no barrier, which may be too easy, the precursor alone first goes on depositing at 50 °C in rev-vdW-DF2. Only bare C atoms and chains become graphite, so any other fragments can jam the face, and delay that by over 100 K. IrO2 or IrO3 leaves as fast as its vapour pressure in the model allows at 325 to 650 °C in rev-vdW-DF2; 500 to 650 °C in r²SCAN+rVV10; 325 to 650 °C in optB88-vdW. That rate is an upper bound, and the pressure can be several powers of ten off, so any etching, onset or end of growth there is unsure. Growth counts as self-limited at 75 and 175 to 375 °C in rev-vdW-DF2; 175 to 400 °C in optB88-vdW, though it's unlimited at a lower temperature. Only thresholds tell the two apart, so it may still rise in step with the dose. Up to 400 °C the film is etched as IrO3 in only some functionals (400 °C in rev-vdW-DF2; 225 to 400 °C in RPBE), so that may be their error. At 225 °C that gas's vapour pressure is about 1e-9 Pa in rev-vdW-DF2, 1e-16 Pa in r²SCAN+rVV10, 1e-10 Pa in optB88-vdW and 1e5 Pa in RPBE.", "rev-vdW-DF2": 225.0, "r²SCAN+rVV10": 100.0, "optB88-vdW": 225.0}, {"member": "Ir(EtCp)(cod)", "note": "With shared crowding, 0 K. At 350 °C rev-vdW-DF2 favours solid C after Ir(EtCp)(cod), by 0.72 eV an atom; and IrO2 after O2, by 0.38 eV an atom. The model keeps such atoms on top, for another dose to remove, so a real film may be less pure, or that solid. In the model all sites are alike, and each fragment and top has the best place that was found, so on this face every site can act as the step's edge, and the terraces have no paths of their own. As the precursor lands, a ligand already lets go of much of its hold on the metal, so its binding includes that, and its first barriers aren't those of the whole molecule. Whether a search finds such a form is partly chance, and can make similar precursors' binding differ by over 2 eV. The precursor's carbon has no sink in the model's main runs, so any that stays shuts the face, and limits the growth by assumption. A lack of deposition by the precursor alone, or a window's upper end, is therefore no sign that it's stable. In the other limit, if its carbon can also become graphite with no barrier, which may be too easy, the precursor alone first goes on depositing at 375 °C in rev-vdW-DF2. Only bare C atoms and chains become graphite, so any other fragments can jam the face, and delay that by over 100 K. IrO2 or IrO3 leaves as fast as its vapour pressure in the model allows at 325 to 650 °C in rev-vdW-DF2; 500 to 650 °C in r²SCAN+rVV10; 325 to 650 °C in optB88-vdW. That rate is an upper bound, and the pressure can be several powers of ten off, so any etching, onset or end of growth there is unsure. At 325 °C in r²SCAN+rVV10; 350 °C in optB88-vdW the cycles don't settle, but swing, and their mean is given. Such swings need the model's uniform layer, and may not be real. Up to 400 °C the film is etched as IrO3 in only some functionals (375 to 400 °C in rev-vdW-DF2; 400 °C in optB88-vdW; 100 to 400 °C in RPBE), so that may be their error. At 100 °C that gas's vapour pressure is about 1e-16 Pa in rev-vdW-DF2, 1e-25 Pa in r²SCAN+rVV10, 1e-17 Pa in optB88-vdW and 1e3 Pa in RPBE.", "rev-vdW-DF2": 50.0, "optB88-vdW": 50.0, "RPBE": 0.0}, {"member": "Ir(MeCp)(chd)", "note": "With shared crowding, 0 K. The precursor's own deposition leaves 0 K of rev-vdW-DF2's window if its carbon can also become graphite with no barrier. At 375 °C rev-vdW-DF2 favours solid C after Ir(MeCp)(chd), by 0.79 eV an atom; and C after O2, by 1.90 eV an atom. The model keeps such atoms on top, for another dose to remove, so a real film may be less pure, or that solid. At 575 °C in r²SCAN+rVV10; 50 °C in optB88-vdW the deposit rises in step with the precursor's dose, though the precursor alone deposits almost nothing. That run has only the shared steps, and may crowd the precursor's own O, N or Si differently, so either result may be false. In the model all sites are alike, and each fragment and top has the best place that was found, so on this face every site can act as the step's edge, and the terraces have no paths of their own. As the precursor lands, a ligand already lets go of much of its hold on the metal, so its binding includes that, and its first barriers aren't those of the whole molecule. Whether a search finds such a form is partly chance, and can make similar precursors' binding differ by over 2 eV. The precursor's carbon has no sink in the model's main runs, so any that stays shuts the face, and limits the growth by assumption. A lack of deposition by the precursor alone, or a window's upper end, is therefore no sign that it's stable. In the other limit, if its carbon can also become graphite with no barrier, which may be too easy, the precursor alone first goes on depositing at 75 °C in rev-vdW-DF2. Only bare C atoms and chains become graphite, so any other fragments can jam the face, and delay that by over 100 K. IrO2 or IrO3 leaves as fast as its vapour pressure in the model allows at 325 to 650 °C in rev-vdW-DF2; 500 to 650 °C in r²SCAN+rVV10; 325 to 650 °C in optB88-vdW. That rate is an upper bound, and the pressure can be several powers of ten off, so any etching, onset or end of growth there is unsure. Growth counts as self-limited at 200 to 375 °C in rev-vdW-DF2, though it's unlimited at a lower temperature. Only thresholds tell the two apart, so it may still rise in step with the dose. Growth counts as self-limited at 525 to 550 °C in r²SCAN+rVV10, but may not be saturated, since at up to 100 K less the deposit rises steeply with a longer dose. Up to 400 °C the film is etched as IrO3 in only some functionals (100 to 400 °C in RPBE), so that may be their error. At 100 °C that gas's vapour pressure is about 1e-16 Pa in rev-vdW-DF2, 1e-25 Pa in r²SCAN+rVV10, 1e-17 Pa in optB88-vdW and 1e3 Pa in RPBE.", "rev-vdW-DF2": 50.0, "optB88-vdW": 0.0, "RPBE": 0.0}, {"member": "Ir(MeCp)(cod)", "note": "With shared crowding, 0 K. At 250 °C rev-vdW-DF2 favours solid C after Ir(MeCp)(cod), by 0.86 eV an atom; and IrO2 after O2, by 0.47 eV an atom. The model keeps such atoms on top, for another dose to remove, so a real film may be less pure, or that solid. In the model all sites are alike, and each fragment and top has the best place that was found, so on this face every site can act as the step's edge, and the terraces have no paths of their own. As the precursor lands, a ligand already lets go of much of its hold on the metal, so its binding includes that, and its first barriers aren't those of the whole molecule. Whether a search finds such a form is partly chance, and can make similar precursors' binding differ by over 2 eV. The precursor's carbon has no sink in the model's main runs, so any that stays shuts the face, and limits the growth by assumption. A lack of deposition by the precursor alone, or a window's upper end, is therefore no sign that it's stable. In the other limit, if its carbon can also become graphite with no barrier, which may be too easy, the precursor alone first goes on depositing at 375 °C in rev-vdW-DF2. Only bare C atoms and chains become graphite, so any other fragments can jam the face, and delay that by over 100 K. IrO2 or IrO3 leaves as fast as its vapour pressure in the model allows at 325 to 650 °C in rev-vdW-DF2; 500 to 650 °C in r²SCAN+rVV10; 325 to 650 °C in optB88-vdW. That rate is an upper bound, and the pressure can be several powers of ten off, so any etching, onset or end of growth there is unsure. Up to 400 °C the film is etched as IrO3 in only some functionals (375 to 400 °C in rev-vdW-DF2; 400 °C in optB88-vdW; 100 to 400 °C in RPBE), so that may be their error. At 100 °C that gas's vapour pressure is about 1e-16 Pa in rev-vdW-DF2, 1e-25 Pa in r²SCAN+rVV10, 1e-17 Pa in optB88-vdW and 1e3 Pa in RPBE.", "rev-vdW-DF2": 225.0, "r²SCAN+rVV10": 225.0, "optB88-vdW": 250.0, "RPBE": 0.0}, {"member": "Ir(acac)(CO)2", "note": "With shared crowding, 175 K. The precursor's own deposition leaves 50 K of rev-vdW-DF2's window if its carbon can also become graphite with no barrier. At 275 °C rev-vdW-DF2 favours solid C after Ir(acac)(CO)2, by 1.14 eV an atom; and IrO2 after O2, by 0.44 eV an atom. The model keeps such atoms on top, for another dose to remove, so a real film may be less pure, or that solid. In the model all sites are alike, and each fragment and top has the best place that was found, so on this face every site can act as the step's edge, and the terraces have no paths of their own. As the precursor lands, a ligand already lets go of much of its hold on the metal, so its binding includes that, and its first barriers aren't those of the whole molecule. Whether a search finds such a form is partly chance, and can make similar precursors' binding differ by over 2 eV. The precursor's carbon has no sink in the model's main runs, so any that stays shuts the face, and limits the growth by assumption. A lack of deposition by the precursor alone, or a window's upper end, is therefore no sign that it's stable. In the other limit, if its carbon can also become graphite with no barrier, which may be too easy, the precursor alone first goes on depositing at 200 °C in rev-vdW-DF2. Only bare C atoms and chains become graphite, so any other fragments can jam the face, and delay that by over 100 K. IrO2 or IrO3 leaves as fast as its vapour pressure in the model allows at 325 to 650 °C in rev-vdW-DF2; 500 to 650 °C in r²SCAN+rVV10; 325 to 650 °C in optB88-vdW. That rate is an upper bound, and the pressure can be several powers of ten off, so any etching, onset or end of growth there is unsure. At 100 °C that gas's vapour pressure is about 1e-16 Pa in rev-vdW-DF2, 1e-25 Pa in r²SCAN+rVV10, 1e-17 Pa in optB88-vdW and 1e3 Pa in RPBE.", "rev-vdW-DF2": 250.0, "r²SCAN+rVV10": 300.0, "RPBE": 50.0}, {"member": "Ir(acac)3", "note": "With shared crowding, 175 K. At 250 °C rev-vdW-DF2 favours solid C after Ir(acac)3, by 0.72 eV an atom; and IrO2 after O2, by 0.47 eV an atom. The model keeps such atoms on top, for another dose to remove, so a real film may be less pure, or that solid. In the model all sites are alike, and each fragment and top has the best place that was found, so on this face every site can act as the step's edge, and the terraces have no paths of their own. The precursor's carbon has no sink in the model's main runs, so any that stays shuts the face, and limits the growth by assumption. A lack of deposition by the precursor alone, or a window's upper end, is therefore no sign that it's stable. In the other limit, if its carbon can also become graphite with no barrier, which may be too easy, the precursor alone first goes on depositing at 250 °C in rev-vdW-DF2. Only bare C atoms and chains become graphite, so any other fragments can jam the face, and delay that by over 100 K. IrO2 or IrO3 leaves as fast as its vapour pressure in the model allows at 325 to 650 °C in rev-vdW-DF2; 500 to 650 °C in r²SCAN+rVV10; 325 to 650 °C in optB88-vdW. That rate is an upper bound, and the pressure can be several powers of ten off, so any etching, onset or end of growth there is unsure. Up to 400 °C the film is etched as IrO3 in only some functionals (375 to 400 °C in rev-vdW-DF2; 400 °C in optB88-vdW; 100 to 400 °C in RPBE), so that may be their error. At 100 °C that gas's vapour pressure is about 1e-16 Pa in rev-vdW-DF2, 1e-25 Pa in r²SCAN+rVV10, 1e-17 Pa in optB88-vdW and 1e3 Pa in RPBE.", "rev-vdW-DF2": 250.0, "r²SCAN+rVV10": 300.0, "optB88-vdW": 225.0, "RPBE": 0.0}, {"member": "Ir(cod)Cp", "note": "With shared crowding, 0 K. At 250 °C rev-vdW-DF2 favours solid C after Ir(cod)Cp, by 1.42 eV an atom; and IrO2 after O2, by 0.47 eV an atom. The model keeps such atoms on top, for another dose to remove, so a real film may be less pure, or that solid. In the model all sites are alike, and each fragment and top has the best place that was found, so on this face every site can act as the step's edge, and the terraces have no paths of their own. As the precursor lands, a ligand already lets go of much of its hold on the metal, so its binding includes that, and its first barriers aren't those of the whole molecule. Whether a search finds such a form is partly chance, and can make similar precursors' binding differ by over 2 eV. The precursor's carbon has no sink in the model's main runs, so any that stays shuts the face, and limits the growth by assumption. A lack of deposition by the precursor alone, or a window's upper end, is therefore no sign that it's stable. In the other limit, if its carbon can also become graphite with no barrier, which may be too easy, the precursor alone first goes on depositing at 400 °C in rev-vdW-DF2. Only bare C atoms and chains become graphite, so any other fragments can jam the face, and delay that by over 100 K. IrO2 or IrO3 leaves as fast as its vapour pressure in the model allows at 325 to 650 °C in rev-vdW-DF2; 500 to 650 °C in r²SCAN+rVV10; 325 to 650 °C in optB88-vdW. That rate is an upper bound, and the pressure can be several powers of ten off, so any etching, onset or end of growth there is unsure. At 175 °C in r²SCAN+rVV10 the cycles don't settle, but swing, and their mean is given. Such swings need the model's uniform layer, and may not be real. Up to 400 °C the film is etched as IrO3 in only some functionals (400 °C in rev-vdW-DF2; 400 °C in optB88-vdW; 100 to 400 °C in RPBE), so that may be their error. At 100 °C that gas's vapour pressure is about 1e-16 Pa in rev-vdW-DF2, 1e-25 Pa in r²SCAN+rVV10, 1e-17 Pa in optB88-vdW and 1e3 Pa in RPBE.", "rev-vdW-DF2": 225.0, "r²SCAN+rVV10": 250.0, "optB88-vdW": 225.0, "RPBE": 0.0}, {"member": "Ir(hfac)(CO)2", "note": "At 250 °C rev-vdW-DF2 favours solid C after Ir(hfac)(CO)2, by 0.84 eV an atom; and IrO2 after O2, by 0.47 eV an atom. The model keeps such atoms on top, for another dose to remove, so a real film may be less pure, or that solid. In the model all sites are alike, and each fragment and top has the best place that was found, so on this face every site can act as the step's edge, and the terraces have no paths of their own. As the precursor lands, a ligand already lets go of much of its hold on the metal, so its binding includes that, and its first barriers aren't those of the whole molecule. Whether a search finds such a form is partly chance, and can make similar precursors' binding differ by over 2 eV. The precursor's carbon has no sink in the model's main runs, so any that stays shuts the face, and limits the growth by assumption. A lack of deposition by the precursor alone, or a window's upper end, is therefore no sign that it's stable. In the other limit, if its carbon can also become graphite with no barrier, which may be too easy, the precursor alone still stops up to 650 °C in rev-vdW-DF2. Other residues, or fragments that don't reach bare C, can still shut the face, so that is no sign of stability either. IrO2 or IrO3 leaves as fast as its vapour pressure in the model allows at 325 to 650 °C in rev-vdW-DF2; 500 to 650 °C in r²SCAN+rVV10; 325 to 650 °C in optB88-vdW. That rate is an upper bound, and the pressure can be several powers of ten off, so any etching, onset or end of growth there is unsure. Such swings need the model's uniform layer, and may not be real. At 100 °C that gas's vapour pressure is about 1e-16 Pa in rev-vdW-DF2, 1e-25 Pa in r²SCAN+rVV10, 1e-17 Pa in optB88-vdW and 1e3 Pa in RPBE.", "rev-vdW-DF2": 275.0, "r²SCAN+rVV10": 300.0, "optB88-vdW": 300.0, "RPBE": 0.0}, {"member": "IrCp(CO)2", "note": "With shared crowding, 150 K. At 300 °C rev-vdW-DF2 favours solid C after IrCp(CO)2, by 1.51 eV an atom; and IrO2 after O2, by 0.42 eV an atom. The model keeps such atoms on top, for another dose to remove, so a real film may be less pure, or that solid. In the model all sites are alike, and each fragment and top has the best place that was found, so on this face every site can act as the step's edge, and the terraces have no paths of their own. As the precursor lands, a ligand already lets go of much of its hold on the metal, so its binding includes that, and its first barriers aren't those of the whole molecule. Whether a search finds such a form is partly chance, and can make similar precursors' binding differ by over 2 eV. The precursor's carbon has no sink in the model's main runs, so any that stays shuts the face, and limits the growth by assumption. A lack of deposition by the precursor alone, or a window's upper end, is therefore no sign that it's stable. In the other limit, if its carbon can also become graphite with no barrier, which may be too easy, the precursor alone first goes on depositing at 425 °C in rev-vdW-DF2. Only bare C atoms and chains become graphite, so any other fragments can jam the face, and delay that by over 100 K. IrO2 or IrO3 leaves as fast as its vapour pressure in the model allows at 325 to 650 °C in rev-vdW-DF2; 500 to 650 °C in r²SCAN+rVV10; 325 to 650 °C in optB88-vdW. That rate is an upper bound, and the pressure can be several powers of ten off, so any etching, onset or end of growth there is unsure. Up to 400 °C the film is etched as IrO3 in only some functionals (100 to 400 °C in RPBE), so that may be their error. At 100 °C that gas's vapour pressure is about 1e-16 Pa in rev-vdW-DF2, 1e-25 Pa in r²SCAN+rVV10, 1e-17 Pa in optB88-vdW and 1e3 Pa in RPBE.", "rev-vdW-DF2": 225.0, "r²SCAN+rVV10": 150.0, "optB88-vdW": 275.0, "RPBE": 0.0}]}]}